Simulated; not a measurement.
{"series": "Thermal ALD on Rh(100) with O2", "what_changes": "the metal's precursor", "about": "These values are gathered from the members' own records, and the series may have further members that aren't given here. A pair of members is compared in the methods that have both. The methods disagree on it if two put it in opposite orders, each by more than any stated margin, and it's otherwise too close to tell if one is within that margin. Signs are counted likewise. A percentage is null where the mean size is within the margin. Agreement between methods doesn't show that they're right.", "quantities": [{"quantity": "the lowest temperature at which the film grows, limited or not, in K", "methods_and_checks": ["Our own mean-field simulations of thermal ALD on one face of the film, every 25 °C from 50 to 650 °C, with rate constants from plane-wave DFT: rev-vdW-DF2's structures and vibrations, and each functional's single points. Doses are 10 Pa of the precursor for 2 s and 100 Pa of each co-reactant for 10 s. optB88-vdW is close kin to rev-vdW-DF2, and RPBE has no dispersion, which can give a molecule a false barrier to landing. The model has only the film's own surface and buries free carbon only where a quantity says so, so it can miss the decomposition that ends a real window. It assumes that by-products never return, so that an uphill cycle can run, that a dose of Si or B limits itself, and that just one layer of a compound film can react in a cycle, and mixes freely. It also assumes that H and a co-reactant's own species don't crowd the precursor's, though in DFT's layers they do. Many windows rest on that, so a note gives rev-vdW-DF2's value with shared crowding where it differs. Each cycle has its own list of steps, whose choice can change a carbon-bearing precursor's growth hundreds of times, and decide whether there is any. A full layer can jam, since a step's products need their whole size in it, which can give a false lack of growth. Growth can be very sensitive to those sizes: making one residue 7% smaller cut one cycle's a hundredfold, and giving fragments that differ only in H their own sizes, in place of one, moved some onsets by over 200 K, in several functionals alike. Growth counts as the film's where it's near its composition, the precursor doesn't go on depositing with its residues, and no one foreign solid stays favoured, with over one atom a nm² of its foreign elements on the face, through all the doses (in unlimited growth, the precursor's) of the last cycle, or of most of the last ones where they swing. One usually is after some dose, so a real film may be impure. Growth doesn't count as self-limited where a longer dose of the precursor, or of a co-reactant with Al or Zn, was found to raise the deposit steeply, to several layers. All four functionals put every checked deposition from a halide, a carbonyl or RuO4 too far uphill, by about half of its enthalpy's mean size, so a lack of growth, or etching, may be false even where they agree. This model missed our pass mark against published processes (70% of each outcome right, and temperatures within 50 K, better than guessing their median and 75% in order). So did an earlier version, whose cases guided its changes. It ran at its own doses, on flat faces, and is fitted to no case, but wasn't built blind to any. Growth counted, self-limited or not, at any temperature that the paper tried, unless one foreign solid stayed favoured. The figures are rev-vdW-DF2's. Its new cases are too few for a pass. Of 6 processes that grew the metal, it grew it in 3, but all of those are just old cases with one more dose. In 6 that grew an oxide or a nitride, it grew no metal, but nothing else either. For 7 precursors, its temperatures of decomposition were a mean 219 K from the published ones (42% of the absolute temperature; +162 K with its sign), or 120 K (23%; +40 K) if their carbon can become graphite, against 85 K for guessing their median. Many of the published ones are only upper bounds, and one is disputed. On the old cases, which are no test of the changes, it grew the metal in 19 of the 24 that did (RPBE in 4, and rev-vdW-DF2 in 2 if every adsorbate crowds every other), and wrongly in 3 of the 11 that didn't. It was off by 78 K (16%; +58 K) in 18 lowest reported temperatures of growth, against 47 K for guessing, and by 267 K (50%; +255 K) in 8 of decomposition, or 126 K (24%; +37 K) with graphite, against 86 K. Temperatures outside 50 to 650 °C count as those ends, and without graphite 9 of the 15 precursors didn't decompose below 650 °C. Most of the processes that grew the metal burn the ligands of Ru, Rh or Ir, and none confirms the model's growth from a chloride, or of a silicide or an aluminide. The model also missed our pass mark on published processes for Co, Cu, Ni, Pt, W and four nitrides, with no silicide or aluminide among them. They were listed beforehand, but the model was then changed after runs on closely related cycles, and a few weren't calculated. In rev-vdW-DF2 it grew the metal in 13 of 15 that did (7 if every adsorbate crowds every other, and 4 in RPBE), though two of those were only a Cu precursor's own decomposition. The count stayed at 13 until more of nitrogen's steps were added, which made it 14, but that came after these results had been seen, so the gain is no test. It grew the metal in just 2 of 12 more that had been set aside as poorer tests. It grew a conducting nitride in 2 of 10 that did, and only from 450 °C. Of 28 that gave an oxide, another nitride or nothing, it wrongly grew the conductor in 11 (4 with that crowding), and nothing in 14. With O₂ or O₃ as the only co-reactant, all 12 processes of Co, Cu, Ni and W really gave oxides, but it gave the metal in 7. It was off by a mean 122 K (23% of the absolute temperature; +89 K with its sign) in 11 lowest reported temperatures of growth, most of all on the nitrides, against 79 K for guessing their median. In 11 temperatures of decomposition, many only bounds and none on Cu or Ni, it was off by 264 K (51%; +264 K), or 135 K (26%; +84 K) with graphite, against 66 K. Those figures count as 650 °C the 2 that didn't grow below that, and the 7 that didn't decompose (1 with graphite)."], "members": [{"member": "Rh(C2H4)2(acac)", "note": "None up to 923 K in RPBE. With shared crowding, 748 K. The cycles already deposit from 348 K in r²SCAN+rVV10 (solid Rh2O3), and only the favouring of that solid keeps this from counting. How much of it would form wasn't calculated. At 250 °C rev-vdW-DF2 favours solid C after Rh(C2H4)2(acac), by 0.66 eV an atom; and RhO2 after O2, by 0.48 eV an atom. The model keeps such atoms on top, for another dose to remove, so a real film may be less pure, or that solid. The precursor's carbon has no sink in the model's main runs, so any that stays shuts the face, and limits the growth by assumption. A lack of deposition by the precursor alone, or a window's upper end, is therefore no sign that it's stable. In the other limit, if its carbon can also become graphite with no barrier, which may be too easy, the precursor alone first goes on depositing at 175 °C in rev-vdW-DF2. Only bare C atoms and chains become graphite, so any other fragments can jam the face, and delay that by over 100 K. RhO2 leaves as fast as its vapour pressure in the model allows at 350 to 425 °C in RPBE. That rate is an upper bound, and the pressure can be several powers of ten off, so any etching, onset or end of growth there is unsure. Up to 400 °C the film is etched as RhO2 in only some functionals (375 to 400 °C in RPBE), so that may be their error. At 375 °C that gas's vapour pressure is about 1e-17 Pa in rev-vdW-DF2, 1e-23 Pa in r²SCAN+rVV10, 1e-18 Pa in optB88-vdW and 1e-5 Pa in RPBE. Near or below the simulated amounts of O*, DFT's layers rebuild the face or react, so their saturation is unsure, and a real face may go on reacting.", "rev-vdW-DF2": 348.0, "r²SCAN+rVV10": 373.0, "optB88-vdW": 373.0}, {"member": "Rh(C2H4)2Cp", "note": "With shared crowding, 648 K. At 275 °C rev-vdW-DF2 favours solid C after Rh(C2H4)2Cp, by 0.68 eV an atom; and RhO2 after O2, by 0.46 eV an atom. The model keeps such atoms on top, for another dose to remove, so a real film may be less pure, or that solid. As the precursor lands, a ligand already lets go of much of its hold on the metal, so its binding includes that, and its first barriers aren't those of the whole molecule. Whether a search finds such a form is partly chance, and can make similar precursors' binding differ by over 2 eV. The precursor's carbon has no sink in the model's main runs, so any that stays shuts the face, and limits the growth by assumption. A lack of deposition by the precursor alone, or a window's upper end, is therefore no sign that it's stable. In the other limit, if its carbon can also become graphite with no barrier, which may be too easy, the precursor alone first goes on depositing at 225 °C in rev-vdW-DF2. Only bare C atoms and chains become graphite, so any other fragments can jam the face, and delay that by over 100 K. RhO2 leaves as fast as its vapour pressure in the model allows at 350 to 425 °C in RPBE. That rate is an upper bound, and the pressure can be several powers of ten off, so any etching, onset or end of growth there is unsure. Near or below the simulated amounts of O*, DFT's layers rebuild the face or react, so their saturation is unsure, and a real face may go on reacting.", "rev-vdW-DF2": 398.0, "r²SCAN+rVV10": 423.0, "optB88-vdW": 423.0, "RPBE": 423.0}, {"member": "Rh(CH2CHCH2)(CO)2", "note": "Perhaps lower in rev-vdW-DF2, r²SCAN+rVV10 and optB88-vdW. With shared crowding, 473 K. The cycles already deposit from 348 K in RPBE (solid C), and only the favouring of that solid keeps this from counting. How much of it would form wasn't calculated. At 225 °C rev-vdW-DF2 favours solid C after Rh(CH2CHCH2)(CO)2, by 0.90 eV an atom; and RhO2 after O2, by 0.50 eV an atom. The model keeps such atoms on top, for another dose to remove, so a real film may be less pure, or that solid. The precursor's carbon has no sink in the model's main runs, so any that stays shuts the face, and limits the growth by assumption. A lack of deposition by the precursor alone, or a window's upper end, is therefore no sign that it's stable. In the other limit, if its carbon can also become graphite with no barrier, which may be too easy, the precursor alone first goes on depositing at 175 °C in rev-vdW-DF2. Only bare C atoms and chains become graphite, so any other fragments can jam the face, and delay that by over 100 K. RhO2 leaves as fast as its vapour pressure in the model allows at 350 to 425 °C in RPBE. That rate is an upper bound, and the pressure can be several powers of ten off, so any etching, onset or end of growth there is unsure. Near or below the simulated amounts of C* and O*, DFT's layers rebuild the face or react, so their saturation is unsure, and a real face may go on reacting.", "rev-vdW-DF2": 323.0, "r²SCAN+rVV10": 323.0, "optB88-vdW": 323.0, "RPBE": 373.0}, {"member": "Rh(CH2CHCH2)3", "note": "Perhaps lower in rev-vdW-DF2, r²SCAN+rVV10 and optB88-vdW. With shared crowding, 623 K. The cycles already deposit from 348 K in RPBE (solid C), and only the favouring of that solid keeps this from counting. How much of it would form wasn't calculated. At 225 °C rev-vdW-DF2 favours solid C after Rh(CH2CHCH2)3, by 0.74 eV an atom; and RhO2 after O2, by 0.50 eV an atom. The model keeps such atoms on top, for another dose to remove, so a real film may be less pure, or that solid. As the precursor lands, a ligand already lets go of much of its hold on the metal, so its binding includes that, and its first barriers aren't those of the whole molecule. Whether a search finds such a form is partly chance, and can make similar precursors' binding differ by over 2 eV. The precursor's carbon has no sink in the model's main runs, so any that stays shuts the face, and limits the growth by assumption. A lack of deposition by the precursor alone, or a window's upper end, is therefore no sign that it's stable. In the other limit, if its carbon can also become graphite with no barrier, which may be too easy, the precursor alone first goes on depositing at 200 °C in rev-vdW-DF2. Only bare C atoms and chains become graphite, so any other fragments can jam the face, and delay that by over 100 K. RhO2 leaves as fast as its vapour pressure in the model allows at 350 to 425 °C in RPBE. That rate is an upper bound, and the pressure can be several powers of ten off, so any etching, onset or end of growth there is unsure. Up to 400 °C the film is etched as RhO2 in only some functionals (400 °C in RPBE), so that may be their error. At 400 °C that gas's vapour pressure is about 1e-16 Pa in rev-vdW-DF2, 1e-21 Pa in r²SCAN+rVV10, 1e-17 Pa in optB88-vdW and 1e-4 Pa in RPBE. Near or below the simulated amounts of C* and O*, DFT's layers rebuild the face or react, so their saturation is unsure, and a real face may go on reacting.", "rev-vdW-DF2": 323.0, "r²SCAN+rVV10": 323.0, "optB88-vdW": 323.0, "RPBE": 373.0}, {"member": "Rh(CH2CHCHCH2)Cp", "note": "With shared crowding, 548 K. The cycles already deposit from 448 K in optB88-vdW (solid RhO2), and only the favouring of that solid keeps this from counting. How much of it would form wasn't calculated. At 300 °C rev-vdW-DF2 favours solid C after Rh(CH2CHCHCH2)Cp, by 0.98 eV an atom; and RhO2 after O2, by 0.44 eV an atom. The model keeps such atoms on top, for another dose to remove, so a real film may be less pure, or that solid. As the precursor lands, a ligand already lets go of much of its hold on the metal, so its binding includes that, and its first barriers aren't those of the whole molecule. Whether a search finds such a form is partly chance, and can make similar precursors' binding differ by over 2 eV. The precursor's carbon has no sink in the model's main runs, so any that stays shuts the face, and limits the growth by assumption. A lack of deposition by the precursor alone, or a window's upper end, is therefore no sign that it's stable. In the other limit, if its carbon can also become graphite with no barrier, which may be too easy, the precursor alone first goes on depositing at 275 °C in rev-vdW-DF2. Only bare C atoms and chains become graphite, so any other fragments can jam the face, and delay that by over 100 K. RhO2 leaves as fast as its vapour pressure in the model allows at 350 to 425 °C in RPBE. That rate is an upper bound, and the pressure can be several powers of ten off, so any etching, onset or end of growth there is unsure. At 175 °C in rev-vdW-DF2 the cycles don't settle, but swing, and their mean is given. Such swings need the model's uniform layer, and may not be real. Up to 400 °C the film is etched as RhO2 in only some functionals (400 °C in RPBE), so that may be their error. At 400 °C that gas's vapour pressure is about 1e-16 Pa in rev-vdW-DF2, 1e-21 Pa in r²SCAN+rVV10, 1e-17 Pa in optB88-vdW and 1e-4 Pa in RPBE. Near or below the simulated amounts of O*, DFT's layers rebuild the face or react, so their saturation is unsure, and a real face may go on reacting.", "rev-vdW-DF2": 448.0, "r²SCAN+rVV10": 448.0, "optB88-vdW": 473.0, "RPBE": 448.0}, {"member": "Rh(EtCp)(chd)", "note": "None up to 923 K in RPBE. With shared crowding, 623 K. At 300 °C rev-vdW-DF2 favours solid C after Rh(EtCp)(chd), by 0.79 eV an atom; and RhO2 after O2, by 0.44 eV an atom. The model keeps such atoms on top, for another dose to remove, so a real film may be less pure, or that solid. The precursor's carbon has no sink in the model's main runs, so any that stays shuts the face, and limits the growth by assumption. A lack of deposition by the precursor alone, or a window's upper end, is therefore no sign that it's stable. In the other limit, if its carbon can also become graphite with no barrier, which may be too easy, the precursor alone first goes on depositing at 275 °C in rev-vdW-DF2. Only bare C atoms and chains become graphite, so any other fragments can jam the face, and delay that by over 100 K. RhO2 leaves as fast as its vapour pressure in the model allows at 350 to 425 °C in RPBE. That rate is an upper bound, and the pressure can be several powers of ten off, so any etching, onset or end of growth there is unsure. Up to 400 °C the film is etched as RhO2 in only some functionals (375 to 400 °C in RPBE), so that may be their error. At 375 °C that gas's vapour pressure is about 1e-17 Pa in rev-vdW-DF2, 1e-23 Pa in r²SCAN+rVV10, 1e-18 Pa in optB88-vdW and 1e-5 Pa in RPBE. Near or below the simulated amounts of O*, DFT's layers rebuild the face or react, so their saturation is unsure, and a real face may go on reacting.", "rev-vdW-DF2": 448.0, "r²SCAN+rVV10": 498.0, "optB88-vdW": 448.0}, {"member": "Rh(EtCp)(cod)", "note": "None up to 923 K in RPBE. With shared crowding, 673 K. At 275 °C rev-vdW-DF2 favours solid C after Rh(EtCp)(cod), by 0.76 eV an atom; and RhO2 after O2, by 0.46 eV an atom. The model keeps such atoms on top, for another dose to remove, so a real film may be less pure, or that solid. The precursor's carbon has no sink in the model's main runs, so any that stays shuts the face, and limits the growth by assumption. A lack of deposition by the precursor alone, or a window's upper end, is therefore no sign that it's stable. In the other limit, if its carbon can also become graphite with no barrier, which may be too easy, the precursor alone first goes on depositing at 275 °C in rev-vdW-DF2. Only bare C atoms and chains become graphite, so any other fragments can jam the face, and delay that by over 100 K. RhO2 leaves as fast as its vapour pressure in the model allows at 350 to 425 °C in RPBE. That rate is an upper bound, and the pressure can be several powers of ten off, so any etching, onset or end of growth there is unsure. Up to 400 °C the film is etched as RhO2 in only some functionals (375 to 400 °C in RPBE), so that may be their error. At 375 °C that gas's vapour pressure is about 1e-17 Pa in rev-vdW-DF2, 1e-23 Pa in r²SCAN+rVV10, 1e-18 Pa in optB88-vdW and 1e-5 Pa in RPBE. Near or below the simulated amounts of O*, DFT's layers rebuild the face or react, so their saturation is unsure, and a real face may go on reacting.", "rev-vdW-DF2": 423.0, "r²SCAN+rVV10": 448.0, "optB88-vdW": 448.0}, {"member": "Rh(MeCp)(chd)", "note": "None up to 923 K in RPBE. With shared crowding, 623 K. At 300 °C rev-vdW-DF2 favours solid C after Rh(MeCp)(chd), by 0.67 eV an atom; and RhO2 after O2, by 0.44 eV an atom. The model keeps such atoms on top, for another dose to remove, so a real film may be less pure, or that solid. The precursor's carbon has no sink in the model's main runs, so any that stays shuts the face, and limits the growth by assumption. A lack of deposition by the precursor alone, or a window's upper end, is therefore no sign that it's stable. In the other limit, if its carbon can also become graphite with no barrier, which may be too easy, the precursor alone first goes on depositing at 275 °C in rev-vdW-DF2. Only bare C atoms and chains become graphite, so any other fragments can jam the face, and delay that by over 100 K. RhO2 leaves as fast as its vapour pressure in the model allows at 350 to 425 °C in RPBE. That rate is an upper bound, and the pressure can be several powers of ten off, so any etching, onset or end of growth there is unsure. At 225 °C in r²SCAN+rVV10 the cycles don't settle, but swing, and their mean is given. Such swings need the model's uniform layer, and may not be real. Up to 400 °C the film is etched as RhO2 in only some functionals (375 to 400 °C in RPBE), so that may be their error. At 375 °C that gas's vapour pressure is about 1e-17 Pa in rev-vdW-DF2, 1e-23 Pa in r²SCAN+rVV10, 1e-18 Pa in optB88-vdW and 1e-5 Pa in RPBE. Near or below the simulated amounts of O*, DFT's layers rebuild the face or react, so their saturation is unsure, and a real face may go on reacting.", "rev-vdW-DF2": 473.0, "r²SCAN+rVV10": 498.0, "optB88-vdW": 473.0}, {"member": "Rh(acac)(CO)2", "note": "With shared crowding, 673 K. At 250 °C rev-vdW-DF2 favours solid C after Rh(acac)(CO)2, by 0.76 eV an atom; and RhO2 after O2, by 0.48 eV an atom. The model keeps such atoms on top, for another dose to remove, so a real film may be less pure, or that solid. The precursor's carbon has no sink in the model's main runs, so any that stays shuts the face, and limits the growth by assumption. A lack of deposition by the precursor alone, or a window's upper end, is therefore no sign that it's stable. Only bare C atoms and chains become graphite, so any other fragments can jam the face, and delay that by over 100 K. RhO2 leaves as fast as its vapour pressure in the model allows at 350 to 425 °C in RPBE. That rate is an upper bound, and the pressure can be several powers of ten off, so any etching, onset or end of growth there is unsure. At 100 °C in rev-vdW-DF2 the cycles don't settle, but swing, and their mean is given. Such swings need the model's uniform layer, and may not be real. Up to 400 °C the film is etched as RhO2 in only some functionals (400 °C in RPBE), so that may be their error. At 400 °C that gas's vapour pressure is about 1e-16 Pa in rev-vdW-DF2, 1e-21 Pa in r²SCAN+rVV10, 1e-17 Pa in optB88-vdW and 1e-4 Pa in RPBE. Near or below the simulated amounts of C* and O*, DFT's layers rebuild the face or react, so their saturation is unsure, and a real face may go on reacting.", "rev-vdW-DF2": 373.0, "r²SCAN+rVV10": 348.0, "optB88-vdW": 448.0, "RPBE": 373.0}, {"member": "Rh(acac)(cod)", "note": "None up to 923 K in RPBE. With shared crowding, 573 K. At 275 °C rev-vdW-DF2 favours solid C after Rh(acac)(cod), by 0.50 eV an atom; and RhO2 after O2, by 0.46 eV an atom. The model keeps such atoms on top, for another dose to remove, so a real film may be less pure, or that solid. The precursor's carbon has no sink in the model's main runs, so any that stays shuts the face, and limits the growth by assumption. A lack of deposition by the precursor alone, or a window's upper end, is therefore no sign that it's stable. In the other limit, if its carbon can also become graphite with no barrier, which may be too easy, the precursor alone first goes on depositing at 275 °C in rev-vdW-DF2. Only bare C atoms and chains become graphite, so any other fragments can jam the face, and delay that by over 100 K. RhO2 leaves as fast as its vapour pressure in the model allows at 350 to 425 °C in RPBE. That rate is an upper bound, and the pressure can be several powers of ten off, so any etching, onset or end of growth there is unsure. Up to 400 °C the film is etched as RhO2 in only some functionals (375 to 400 °C in RPBE), so that may be their error. At 375 °C that gas's vapour pressure is about 1e-17 Pa in rev-vdW-DF2, 1e-23 Pa in r²SCAN+rVV10, 1e-18 Pa in optB88-vdW and 1e-5 Pa in RPBE. Near or below the simulated amounts of O*, DFT's layers rebuild the face or react, so their saturation is unsure, and a real face may go on reacting.", "rev-vdW-DF2": 423.0, "r²SCAN+rVV10": 448.0, "optB88-vdW": 423.0}, {"member": "Rh(acac)3", "note": "None up to 923 K in RPBE. With shared crowding, 848 K. The cycles already deposit from 398 K in rev-vdW-DF2 (solid RhO2), and only the favouring of that solid keeps this from counting. How much of it would form wasn't calculated. At 275 °C rev-vdW-DF2 favours solid C after Rh(acac)3, by 0.67 eV an atom; and RhO2 after O2, by 0.46 eV an atom. The model keeps such atoms on top, for another dose to remove, so a real film may be less pure, or that solid. The precursor's carbon has no sink in the model's main runs, so any that stays shuts the face, and limits the growth by assumption. A lack of deposition by the precursor alone, or a window's upper end, is therefore no sign that it's stable. In the other limit, if its carbon can also become graphite with no barrier, which may be too easy, the precursor alone first goes on depositing at 225 °C in rev-vdW-DF2. Only bare C atoms and chains become graphite, so any other fragments can jam the face, and delay that by over 100 K. RhO2 leaves as fast as its vapour pressure in the model allows at 350 to 425 °C in RPBE. That rate is an upper bound, and the pressure can be several powers of ten off, so any etching, onset or end of growth there is unsure. Up to 400 °C the film is etched as RhO2 in only some functionals (375 to 400 °C in RPBE), so that may be their error. At 375 °C that gas's vapour pressure is about 1e-17 Pa in rev-vdW-DF2, 1e-23 Pa in r²SCAN+rVV10, 1e-18 Pa in optB88-vdW and 1e-5 Pa in RPBE. Near or below the simulated amounts of O*, DFT's layers rebuild the face or react, so their saturation is unsure, and a real face may go on reacting.", "rev-vdW-DF2": 423.0, "r²SCAN+rVV10": 423.0, "optB88-vdW": 423.0}, {"member": "Rh(cod)Cp", "note": "None up to 923 K in RPBE. With shared crowding, 673 K. At 300 °C rev-vdW-DF2 favours solid C after Rh(cod)Cp, by 0.60 eV an atom; and RhO2 after O2, by 0.44 eV an atom. The model keeps such atoms on top, for another dose to remove, so a real film may be less pure, or that solid. The precursor's carbon has no sink in the model's main runs, so any that stays shuts the face, and limits the growth by assumption. A lack of deposition by the precursor alone, or a window's upper end, is therefore no sign that it's stable. In the other limit, if its carbon can also become graphite with no barrier, which may be too easy, the precursor alone first goes on depositing at 275 °C in rev-vdW-DF2. Only bare C atoms and chains become graphite, so any other fragments can jam the face, and delay that by over 100 K. RhO2 leaves as fast as its vapour pressure in the model allows at 350 to 425 °C in RPBE. That rate is an upper bound, and the pressure can be several powers of ten off, so any etching, onset or end of growth there is unsure. Up to 400 °C the film is etched as RhO2 in only some functionals (375 to 400 °C in RPBE), so that may be their error. At 375 °C that gas's vapour pressure is about 1e-17 Pa in rev-vdW-DF2, 1e-23 Pa in r²SCAN+rVV10, 1e-18 Pa in optB88-vdW and 1e-5 Pa in RPBE. Near or below the simulated amounts of O*, DFT's layers rebuild the face or react, so their saturation is unsure, and a real face may go on reacting.", "rev-vdW-DF2": 448.0, "r²SCAN+rVV10": 473.0, "optB88-vdW": 448.0}, {"member": "Rh(hfac)(CO)2", "note": "None up to 923 K in rev-vdW-DF2, optB88-vdW and RPBE. With shared crowding, 648 K. The cycles already deposit from 598 K in r²SCAN+rVV10 (solid Rh2O3), and only the favouring of that solid keeps this from counting. How much of it would form wasn't calculated. Its outcome depends on steps whose tops weren't found. The precursor's carbon has no sink in the model's main runs, so any that stays shuts the face, and limits the growth by assumption. A lack of deposition by the precursor alone, or a window's upper end, is therefore no sign that it's stable. In the other limit, if its carbon can also become graphite with no barrier, which may be too easy, the precursor alone still stops up to 650 °C in rev-vdW-DF2. Other residues, or fragments that don't reach bare C, can still shut the face, so that is no sign of stability either. RhO2 leaves as fast as its vapour pressure in the model allows at 350 to 425 °C in RPBE. That rate is an upper bound, and the pressure can be several powers of ten off, so any etching, onset or end of growth there is unsure. Up to 400 °C the film is etched as RhO2 in only some functionals (375 to 400 °C in RPBE), so that may be their error. At 375 °C that gas's vapour pressure is about 1e-17 Pa in rev-vdW-DF2, 1e-23 Pa in r²SCAN+rVV10, 1e-18 Pa in optB88-vdW and 1e-5 Pa in RPBE. Near or below the simulated amounts of O*, DFT's layers rebuild the face or react, so their saturation is unsure, and a real face may go on reacting.", "r²SCAN+rVV10": 623.0}, {"member": "RhCp(CO)2", "note": "With shared crowding, 623 K. At 300 °C rev-vdW-DF2 favours solid C after RhCp(CO)2, by 0.84 eV an atom; and RhO2 after O2, by 0.44 eV an atom. The model keeps such atoms on top, for another dose to remove, so a real film may be less pure, or that solid. As the precursor lands, a ligand already lets go of much of its hold on the metal, so its binding includes that, and its first barriers aren't those of the whole molecule. Whether a search finds such a form is partly chance, and can make similar precursors' binding differ by over 2 eV. The precursor's carbon has no sink in the model's main runs, so any that stays shuts the face, and limits the growth by assumption. A lack of deposition by the precursor alone, or a window's upper end, is therefore no sign that it's stable. In the other limit, if its carbon can also become graphite with no barrier, which may be too easy, the precursor alone first goes on depositing at 250 °C in rev-vdW-DF2. Only bare C atoms and chains become graphite, so any other fragments can jam the face, and delay that by over 100 K. RhO2 leaves as fast as its vapour pressure in the model allows at 350 to 425 °C in RPBE. That rate is an upper bound, and the pressure can be several powers of ten off, so any etching, onset or end of growth there is unsure. At 150 °C in r²SCAN+rVV10 the cycles don't settle, but swing, and their mean is given. Such swings need the model's uniform layer, and may not be real. Near or below the simulated amounts of O*, DFT's layers rebuild the face or react, so their saturation is unsure, and a real face may go on reacting.", "rev-vdW-DF2": 448.0, "r²SCAN+rVV10": 448.0, "optB88-vdW": 448.0, "RPBE": 448.0}, {"member": "[RhCl(CO)2]2", "note": "At 200 °C rev-vdW-DF2 favours solid RhO2 after O2, by 0.52 eV an atom. The model keeps such atoms on top, for another dose to remove, so a real film may be less pure, or that solid. The precursor's carbon has no sink in the model's main runs, so any that stays shuts the face, and limits the growth by assumption. A lack of deposition by the precursor alone, or a window's upper end, is therefore no sign that it's stable. In the other limit, if its carbon can also become graphite with no barrier, which may be too easy, the precursor alone first goes on depositing at 200 °C in rev-vdW-DF2. Only bare C atoms and chains become graphite, so any other fragments can jam the face, and delay that by over 100 K. RhCl3 (which is assumed to be as volatile as RhI3) or RhO2 leaves as fast as its vapour pressure in the model allows at 475 to 575 °C in rev-vdW-DF2; 550 to 650 °C in r²SCAN+rVV10; 525 to 650 °C in optB88-vdW; 350 to 425 °C in RPBE. That rate is an upper bound, and the pressure can be several powers of ten off, so any etching, onset or end of growth there is unsure. Near or below the simulated amounts of O*, DFT's layers rebuild the face or react, so their saturation is unsure, and a real face may go on reacting.", "rev-vdW-DF2": 448.0, "r²SCAN+rVV10": 473.0, "optB88-vdW": 473.0, "RPBE": 423.0}, {"member": "[RhCl(PF3)2]2", "note": "The cycles already deposit from 623 K in rev-vdW-DF2 (solid RhO2) and 648 K in optB88-vdW (solid RhO2), and only the favouring of that solid keeps this from counting. How much of it would form wasn't calculated. RhO2 leaves as fast as its vapour pressure in the model allows at 350 to 425 °C in RPBE. That rate is an upper bound, and the pressure can be several powers of ten off, so any etching, onset or end of growth there is unsure. Near or below the simulated amounts of O*, DFT's layers rebuild the face or react, so their saturation is unsure, and a real face may go on reacting.", "rev-vdW-DF2": 698.0, "r²SCAN+rVV10": 623.0, "optB88-vdW": 748.0, "RPBE": 548.0}], "agreement": {"margin": 25.0, "all methods but RPBE": {"on_each_member's_sign": {"agree": 15, "disagree": 0}, "on_each_pair's_order": {"agree": 48, "disagree": 0, "too_close_to_tell": 57}}, "all methods": {"on_each_member's_sign": {"agree": 15, "disagree": 0}, "on_each_pair's_order": {"agree": 47, "disagree": 0, "too_close_to_tell": 58}}, "rev-vdW-DF2 against r²SCAN+rVV10": {"on_each_member's_sign": {"agree": 15, "disagree": 0}, "on_each_pair's_order": {"agree": 60, "disagree": 0, "too_close_to_tell": 45}, "mean_difference": -8.33, "mean_absolute_difference_as_percent_of_the_mean_size": 4.9, "mean_absolute_difference_in_changes_between_members_as_percent_of_their_mean_size": 34.4}, "optB88-vdW against r²SCAN+rVV10": {"on_each_member's_sign": {"agree": 15, "disagree": 0}, "on_each_pair's_order": {"agree": 51, "disagree": 0, "too_close_to_tell": 54}, "mean_difference": 8.33, "mean_absolute_difference_as_percent_of_the_mean_size": 5.7, "mean_absolute_difference_in_changes_between_members_as_percent_of_their_mean_size": 51.7}, "RPBE against r²SCAN+rVV10": {"on_each_member's_sign": {"agree": 8, "disagree": 0}, "on_each_pair's_order": {"agree": 19, "disagree": 0, "too_close_to_tell": 9}, "mean_difference": 0.0, "mean_absolute_difference_as_percent_of_the_mean_size": 7.3, "mean_absolute_difference_in_changes_between_members_as_percent_of_their_mean_size": 45.7}}}, {"quantity": "the lowest temperature at which the precursor by itself goes on depositing its metal, or a carbide, nitride, oxide or phosphide of it, in K", "methods_and_checks": ["Our own mean-field simulations of thermal ALD on one face of the film, every 25 °C from 50 to 650 °C, with rate constants from plane-wave DFT: rev-vdW-DF2's structures and vibrations, and each functional's single points. Doses are 10 Pa of the precursor for 2 s and 100 Pa of each co-reactant for 10 s. optB88-vdW is close kin to rev-vdW-DF2, and RPBE has no dispersion, which can give a molecule a false barrier to landing. The model has only the film's own surface and buries free carbon only where a quantity says so, so it can miss the decomposition that ends a real window. It assumes that by-products never return, so that an uphill cycle can run, that a dose of Si or B limits itself, and that just one layer of a compound film can react in a cycle, and mixes freely. It also assumes that H and a co-reactant's own species don't crowd the precursor's, though in DFT's layers they do. Many windows rest on that, so a note gives rev-vdW-DF2's value with shared crowding where it differs. Each cycle has its own list of steps, whose choice can change a carbon-bearing precursor's growth hundreds of times, and decide whether there is any. A full layer can jam, since a step's products need their whole size in it, which can give a false lack of growth. Growth can be very sensitive to those sizes: making one residue 7% smaller cut one cycle's a hundredfold, and giving fragments that differ only in H their own sizes, in place of one, moved some onsets by over 200 K, in several functionals alike. Growth counts as the film's where it's near its composition, the precursor doesn't go on depositing with its residues, and no one foreign solid stays favoured, with over one atom a nm² of its foreign elements on the face, through all the doses (in unlimited growth, the precursor's) of the last cycle, or of most of the last ones where they swing. One usually is after some dose, so a real film may be impure. Growth doesn't count as self-limited where a longer dose of the precursor, or of a co-reactant with Al or Zn, was found to raise the deposit steeply, to several layers. All four functionals put every checked deposition from a halide, a carbonyl or RuO4 too far uphill, by about half of its enthalpy's mean size, so a lack of growth, or etching, may be false even where they agree. This model missed our pass mark against published processes (70% of each outcome right, and temperatures within 50 K, better than guessing their median and 75% in order). So did an earlier version, whose cases guided its changes. It ran at its own doses, on flat faces, and is fitted to no case, but wasn't built blind to any. Growth counted, self-limited or not, at any temperature that the paper tried, unless one foreign solid stayed favoured. The figures are rev-vdW-DF2's. Its new cases are too few for a pass. Of 6 processes that grew the metal, it grew it in 3, but all of those are just old cases with one more dose. In 6 that grew an oxide or a nitride, it grew no metal, but nothing else either. For 7 precursors, its temperatures of decomposition were a mean 219 K from the published ones (42% of the absolute temperature; +162 K with its sign), or 120 K (23%; +40 K) if their carbon can become graphite, against 85 K for guessing their median. Many of the published ones are only upper bounds, and one is disputed. On the old cases, which are no test of the changes, it grew the metal in 19 of the 24 that did (RPBE in 4, and rev-vdW-DF2 in 2 if every adsorbate crowds every other), and wrongly in 3 of the 11 that didn't. It was off by 78 K (16%; +58 K) in 18 lowest reported temperatures of growth, against 47 K for guessing, and by 267 K (50%; +255 K) in 8 of decomposition, or 126 K (24%; +37 K) with graphite, against 86 K. Temperatures outside 50 to 650 °C count as those ends, and without graphite 9 of the 15 precursors didn't decompose below 650 °C. Most of the processes that grew the metal burn the ligands of Ru, Rh or Ir, and none confirms the model's growth from a chloride, or of a silicide or an aluminide. The model also missed our pass mark on published processes for Co, Cu, Ni, Pt, W and four nitrides, with no silicide or aluminide among them. They were listed beforehand, but the model was then changed after runs on closely related cycles, and a few weren't calculated. In rev-vdW-DF2 it grew the metal in 13 of 15 that did (7 if every adsorbate crowds every other, and 4 in RPBE), though two of those were only a Cu precursor's own decomposition. The count stayed at 13 until more of nitrogen's steps were added, which made it 14, but that came after these results had been seen, so the gain is no test. It grew the metal in just 2 of 12 more that had been set aside as poorer tests. It grew a conducting nitride in 2 of 10 that did, and only from 450 °C. Of 28 that gave an oxide, another nitride or nothing, it wrongly grew the conductor in 11 (4 with that crowding), and nothing in 14. With O₂ or O₃ as the only co-reactant, all 12 processes of Co, Cu, Ni and W really gave oxides, but it gave the metal in 7. It was off by a mean 122 K (23% of the absolute temperature; +89 K with its sign) in 11 lowest reported temperatures of growth, most of all on the nitrides, against 79 K for guessing their median. In 11 temperatures of decomposition, many only bounds and none on Cu or Ni, it was off by 264 K (51%; +264 K), or 135 K (26%; +84 K) with graphite, against 66 K. Those figures count as 650 °C the 2 that didn't grow below that, and the 7 that didn't decompose (1 with graphite)."], "members": [{"member": "Rh(C2H4)2(acac)", "note": "No temperature can be given in rev-vdW-DF2, r²SCAN+rVV10, optB88-vdW and RPBE. The precursor's carbon has no sink in the model's main runs, so any that stays shuts the face, and limits the growth by assumption. A lack of deposition by the precursor alone, or a window's upper end, is therefore no sign that it's stable. In the other limit, if its carbon can also become graphite with no barrier, which may be too easy, the precursor alone first goes on depositing at 175 °C in rev-vdW-DF2. Only bare C atoms and chains become graphite, so any other fragments can jam the face, and delay that by over 100 K. Near or below the simulated amounts of O*, DFT's layers rebuild the face or react, so their saturation is unsure, and a real face may go on reacting."}, {"member": "Rh(C2H4)2Cp", "note": "No temperature can be given in rev-vdW-DF2, r²SCAN+rVV10, optB88-vdW and RPBE. As the precursor lands, a ligand already lets go of much of its hold on the metal, so its binding includes that, and its first barriers aren't those of the whole molecule. Whether a search finds such a form is partly chance, and can make similar precursors' binding differ by over 2 eV. The precursor's carbon has no sink in the model's main runs, so any that stays shuts the face, and limits the growth by assumption. A lack of deposition by the precursor alone, or a window's upper end, is therefore no sign that it's stable. In the other limit, if its carbon can also become graphite with no barrier, which may be too easy, the precursor alone first goes on depositing at 225 °C in rev-vdW-DF2. Only bare C atoms and chains become graphite, so any other fragments can jam the face, and delay that by over 100 K."}, {"member": "Rh(CH2CHCH2)(CO)2", "note": "No temperature can be given in rev-vdW-DF2, r²SCAN+rVV10, optB88-vdW and RPBE. The precursor's carbon has no sink in the model's main runs, so any that stays shuts the face, and limits the growth by assumption. A lack of deposition by the precursor alone, or a window's upper end, is therefore no sign that it's stable. In the other limit, if its carbon can also become graphite with no barrier, which may be too easy, the precursor alone first goes on depositing at 175 °C in rev-vdW-DF2. Only bare C atoms and chains become graphite, so any other fragments can jam the face, and delay that by over 100 K. Near or below the simulated amounts of C* and O*, DFT's layers rebuild the face or react, so their saturation is unsure, and a real face may go on reacting."}, {"member": "Rh(CH2CHCH2)3", "note": "No temperature can be given in rev-vdW-DF2, r²SCAN+rVV10, optB88-vdW and RPBE. As the precursor lands, a ligand already lets go of much of its hold on the metal, so its binding includes that, and its first barriers aren't those of the whole molecule. Whether a search finds such a form is partly chance, and can make similar precursors' binding differ by over 2 eV. The precursor's carbon has no sink in the model's main runs, so any that stays shuts the face, and limits the growth by assumption. A lack of deposition by the precursor alone, or a window's upper end, is therefore no sign that it's stable. In the other limit, if its carbon can also become graphite with no barrier, which may be too easy, the precursor alone first goes on depositing at 200 °C in rev-vdW-DF2. Only bare C atoms and chains become graphite, so any other fragments can jam the face, and delay that by over 100 K. Near or below the simulated amounts of C*, DFT's layers rebuild the face or react, so their saturation is unsure, and a real face may go on reacting."}, {"member": "Rh(CH2CHCHCH2)Cp", "note": "No temperature can be given in rev-vdW-DF2, r²SCAN+rVV10, optB88-vdW and RPBE. As the precursor lands, a ligand already lets go of much of its hold on the metal, so its binding includes that, and its first barriers aren't those of the whole molecule. Whether a search finds such a form is partly chance, and can make similar precursors' binding differ by over 2 eV. The precursor's carbon has no sink in the model's main runs, so any that stays shuts the face, and limits the growth by assumption. A lack of deposition by the precursor alone, or a window's upper end, is therefore no sign that it's stable. In the other limit, if its carbon can also become graphite with no barrier, which may be too easy, the precursor alone first goes on depositing at 275 °C in rev-vdW-DF2. Only bare C atoms and chains become graphite, so any other fragments can jam the face, and delay that by over 100 K."}, {"member": "Rh(EtCp)(chd)", "note": "No temperature can be given in rev-vdW-DF2, r²SCAN+rVV10, optB88-vdW and RPBE. The precursor's carbon has no sink in the model's main runs, so any that stays shuts the face, and limits the growth by assumption. A lack of deposition by the precursor alone, or a window's upper end, is therefore no sign that it's stable. In the other limit, if its carbon can also become graphite with no barrier, which may be too easy, the precursor alone first goes on depositing at 275 °C in rev-vdW-DF2. Only bare C atoms and chains become graphite, so any other fragments can jam the face, and delay that by over 100 K."}, {"member": "Rh(EtCp)(cod)", "note": "No temperature can be given in rev-vdW-DF2, r²SCAN+rVV10, optB88-vdW and RPBE. The precursor's carbon has no sink in the model's main runs, so any that stays shuts the face, and limits the growth by assumption. A lack of deposition by the precursor alone, or a window's upper end, is therefore no sign that it's stable. In the other limit, if its carbon can also become graphite with no barrier, which may be too easy, the precursor alone first goes on depositing at 275 °C in rev-vdW-DF2. Only bare C atoms and chains become graphite, so any other fragments can jam the face, and delay that by over 100 K."}, {"member": "Rh(MeCp)(chd)", "note": "No temperature can be given in rev-vdW-DF2, r²SCAN+rVV10, optB88-vdW and RPBE. The precursor's carbon has no sink in the model's main runs, so any that stays shuts the face, and limits the growth by assumption. A lack of deposition by the precursor alone, or a window's upper end, is therefore no sign that it's stable. In the other limit, if its carbon can also become graphite with no barrier, which may be too easy, the precursor alone first goes on depositing at 275 °C in rev-vdW-DF2. Only bare C atoms and chains become graphite, so any other fragments can jam the face, and delay that by over 100 K."}, {"member": "Rh(acac)(CO)2", "note": "No temperature can be given in rev-vdW-DF2, r²SCAN+rVV10, optB88-vdW and RPBE. The precursor's carbon has no sink in the model's main runs, so any that stays shuts the face, and limits the growth by assumption. A lack of deposition by the precursor alone, or a window's upper end, is therefore no sign that it's stable. Only bare C atoms and chains become graphite, so any other fragments can jam the face, and delay that by over 100 K. Near or below the simulated amounts of C* and O*, DFT's layers rebuild the face or react, so their saturation is unsure, and a real face may go on reacting."}, {"member": "Rh(acac)(cod)", "note": "No temperature can be given in rev-vdW-DF2, r²SCAN+rVV10, optB88-vdW and RPBE. The precursor's carbon has no sink in the model's main runs, so any that stays shuts the face, and limits the growth by assumption. A lack of deposition by the precursor alone, or a window's upper end, is therefore no sign that it's stable. In the other limit, if its carbon can also become graphite with no barrier, which may be too easy, the precursor alone first goes on depositing at 275 °C in rev-vdW-DF2. Only bare C atoms and chains become graphite, so any other fragments can jam the face, and delay that by over 100 K. Near or below the simulated amounts of O*, DFT's layers rebuild the face or react, so their saturation is unsure, and a real face may go on reacting."}, {"member": "Rh(acac)3", "note": "No temperature can be given in rev-vdW-DF2, r²SCAN+rVV10, optB88-vdW and RPBE. The precursor's carbon has no sink in the model's main runs, so any that stays shuts the face, and limits the growth by assumption. A lack of deposition by the precursor alone, or a window's upper end, is therefore no sign that it's stable. In the other limit, if its carbon can also become graphite with no barrier, which may be too easy, the precursor alone first goes on depositing at 225 °C in rev-vdW-DF2. Only bare C atoms and chains become graphite, so any other fragments can jam the face, and delay that by over 100 K. Near or below the simulated amounts of O*, DFT's layers rebuild the face or react, so their saturation is unsure, and a real face may go on reacting."}, {"member": "Rh(cod)Cp", "note": "No temperature can be given in rev-vdW-DF2, r²SCAN+rVV10, optB88-vdW and RPBE. The precursor's carbon has no sink in the model's main runs, so any that stays shuts the face, and limits the growth by assumption. A lack of deposition by the precursor alone, or a window's upper end, is therefore no sign that it's stable. In the other limit, if its carbon can also become graphite with no barrier, which may be too easy, the precursor alone first goes on depositing at 275 °C in rev-vdW-DF2. Only bare C atoms and chains become graphite, so any other fragments can jam the face, and delay that by over 100 K."}, {"member": "Rh(hfac)(CO)2", "note": "No temperature can be given in rev-vdW-DF2, r²SCAN+rVV10, optB88-vdW and RPBE. Its outcome depends on steps whose tops weren't found. The precursor's carbon has no sink in the model's main runs, so any that stays shuts the face, and limits the growth by assumption. A lack of deposition by the precursor alone, or a window's upper end, is therefore no sign that it's stable. In the other limit, if its carbon can also become graphite with no barrier, which may be too easy, the precursor alone still stops up to 650 °C in rev-vdW-DF2. Other residues, or fragments that don't reach bare C, can still shut the face, so that is no sign of stability either. Near or below the simulated amounts of O*, DFT's layers rebuild the face or react, so their saturation is unsure, and a real face may go on reacting."}, {"member": "RhCp(CO)2", "note": "No temperature can be given in rev-vdW-DF2, r²SCAN+rVV10, optB88-vdW and RPBE. As the precursor lands, a ligand already lets go of much of its hold on the metal, so its binding includes that, and its first barriers aren't those of the whole molecule. Whether a search finds such a form is partly chance, and can make similar precursors' binding differ by over 2 eV. The precursor's carbon has no sink in the model's main runs, so any that stays shuts the face, and limits the growth by assumption. A lack of deposition by the precursor alone, or a window's upper end, is therefore no sign that it's stable. In the other limit, if its carbon can also become graphite with no barrier, which may be too easy, the precursor alone first goes on depositing at 250 °C in rev-vdW-DF2. Only bare C atoms and chains become graphite, so any other fragments can jam the face, and delay that by over 100 K. Near or below the simulated amounts of O*, DFT's layers rebuild the face or react, so their saturation is unsure, and a real face may go on reacting."}, {"member": "[RhCl(CO)2]2", "note": "The precursor's carbon has no sink in the model's main runs, so any that stays shuts the face, and limits the growth by assumption. A lack of deposition by the precursor alone, or a window's upper end, is therefore no sign that it's stable. In the other limit, if its carbon can also become graphite with no barrier, which may be too easy, the precursor alone first goes on depositing at 200 °C in rev-vdW-DF2. Only bare C atoms and chains become graphite, so any other fragments can jam the face, and delay that by over 100 K. RhCl3 (which is assumed to be as volatile as RhI3) leaves as fast as its vapour pressure in the model allows at 475 to 575 °C in rev-vdW-DF2; 550 to 650 °C in r²SCAN+rVV10; 525 to 650 °C in optB88-vdW. That rate is an upper bound, and the pressure can be several powers of ten off, so any etching, onset or end of growth there is unsure. Near or below the simulated amounts of O*, DFT's layers rebuild the face or react, so their saturation is unsure, and a real face may go on reacting.", "rev-vdW-DF2": 473.0, "r²SCAN+rVV10": 548.0, "optB88-vdW": 473.0, "RPBE": 448.0}, {"member": "[RhCl(PF3)2]2", "rev-vdW-DF2": 623.0, "r²SCAN+rVV10": 698.0, "optB88-vdW": 648.0, "RPBE": 598.0}], "agreement": {"margin": 25.0, "all methods but RPBE": {"on_each_member's_sign": {"agree": 2, "disagree": 0}, "on_each_pair's_order": {"agree": 1, "disagree": 0}}, "all methods": {"on_each_member's_sign": {"agree": 2, "disagree": 0}, "on_each_pair's_order": {"agree": 1, "disagree": 0}}, "r²SCAN+rVV10 against rev-vdW-DF2": {"on_each_member's_sign": {"agree": 2, "disagree": 0}, "on_each_pair's_order": {"agree": 1, "disagree": 0}, "mean_absolute_difference_as_percent_of_the_mean_size": 13.7, "mean_absolute_difference_in_changes_between_members_as_percent_of_their_mean_size": 0.0}, "optB88-vdW against rev-vdW-DF2": {"on_each_member's_sign": {"agree": 2, "disagree": 0}, "on_each_pair's_order": {"agree": 1, "disagree": 0}, "mean_difference": 12.5, "mean_absolute_difference_as_percent_of_the_mean_size": 2.3, "mean_absolute_difference_in_changes_between_members_as_percent_of_their_mean_size": 16.7}, "RPBE against rev-vdW-DF2": {"on_each_member's_sign": {"agree": 2, "disagree": 0}, "on_each_pair's_order": {"agree": 1, "disagree": 0}, "mean_difference": -25.0, "mean_absolute_difference_as_percent_of_the_mean_size": 4.6, "mean_absolute_difference_in_changes_between_members_as_percent_of_their_mean_size": 0.0}}}, {"quantity": "the lowest temperature at which one dose of the precursor by itself leaves a C atom a nm² in broken ligands, in K", "methods_and_checks": ["Our own mean-field simulations of thermal ALD on one face of the film, every 25 °C from 50 to 650 °C, with rate constants from plane-wave DFT: rev-vdW-DF2's structures and vibrations, and each functional's single points. Doses are 10 Pa of the precursor for 2 s and 100 Pa of each co-reactant for 10 s. optB88-vdW is close kin to rev-vdW-DF2, and RPBE has no dispersion, which can give a molecule a false barrier to landing. The model has only the film's own surface and buries free carbon only where a quantity says so, so it can miss the decomposition that ends a real window. It assumes that by-products never return, so that an uphill cycle can run, that a dose of Si or B limits itself, and that just one layer of a compound film can react in a cycle, and mixes freely. It also assumes that H and a co-reactant's own species don't crowd the precursor's, though in DFT's layers they do. Many windows rest on that, so a note gives rev-vdW-DF2's value with shared crowding where it differs. Each cycle has its own list of steps, whose choice can change a carbon-bearing precursor's growth hundreds of times, and decide whether there is any. A full layer can jam, since a step's products need their whole size in it, which can give a false lack of growth. Growth can be very sensitive to those sizes: making one residue 7% smaller cut one cycle's a hundredfold, and giving fragments that differ only in H their own sizes, in place of one, moved some onsets by over 200 K, in several functionals alike. Growth counts as the film's where it's near its composition, the precursor doesn't go on depositing with its residues, and no one foreign solid stays favoured, with over one atom a nm² of its foreign elements on the face, through all the doses (in unlimited growth, the precursor's) of the last cycle, or of most of the last ones where they swing. One usually is after some dose, so a real film may be impure. Growth doesn't count as self-limited where a longer dose of the precursor, or of a co-reactant with Al or Zn, was found to raise the deposit steeply, to several layers. All four functionals put every checked deposition from a halide, a carbonyl or RuO4 too far uphill, by about half of its enthalpy's mean size, so a lack of growth, or etching, may be false even where they agree. This model missed our pass mark against published processes (70% of each outcome right, and temperatures within 50 K, better than guessing their median and 75% in order). So did an earlier version, whose cases guided its changes. It ran at its own doses, on flat faces, and is fitted to no case, but wasn't built blind to any. Growth counted, self-limited or not, at any temperature that the paper tried, unless one foreign solid stayed favoured. The figures are rev-vdW-DF2's. Its new cases are too few for a pass. Of 6 processes that grew the metal, it grew it in 3, but all of those are just old cases with one more dose. In 6 that grew an oxide or a nitride, it grew no metal, but nothing else either. For 7 precursors, its temperatures of decomposition were a mean 219 K from the published ones (42% of the absolute temperature; +162 K with its sign), or 120 K (23%; +40 K) if their carbon can become graphite, against 85 K for guessing their median. Many of the published ones are only upper bounds, and one is disputed. On the old cases, which are no test of the changes, it grew the metal in 19 of the 24 that did (RPBE in 4, and rev-vdW-DF2 in 2 if every adsorbate crowds every other), and wrongly in 3 of the 11 that didn't. It was off by 78 K (16%; +58 K) in 18 lowest reported temperatures of growth, against 47 K for guessing, and by 267 K (50%; +255 K) in 8 of decomposition, or 126 K (24%; +37 K) with graphite, against 86 K. Temperatures outside 50 to 650 °C count as those ends, and without graphite 9 of the 15 precursors didn't decompose below 650 °C. Most of the processes that grew the metal burn the ligands of Ru, Rh or Ir, and none confirms the model's growth from a chloride, or of a silicide or an aluminide. The model also missed our pass mark on published processes for Co, Cu, Ni, Pt, W and four nitrides, with no silicide or aluminide among them. They were listed beforehand, but the model was then changed after runs on closely related cycles, and a few weren't calculated. In rev-vdW-DF2 it grew the metal in 13 of 15 that did (7 if every adsorbate crowds every other, and 4 in RPBE), though two of those were only a Cu precursor's own decomposition. The count stayed at 13 until more of nitrogen's steps were added, which made it 14, but that came after these results had been seen, so the gain is no test. It grew the metal in just 2 of 12 more that had been set aside as poorer tests. It grew a conducting nitride in 2 of 10 that did, and only from 450 °C. Of 28 that gave an oxide, another nitride or nothing, it wrongly grew the conductor in 11 (4 with that crowding), and nothing in 14. With O₂ or O₃ as the only co-reactant, all 12 processes of Co, Cu, Ni and W really gave oxides, but it gave the metal in 7. It was off by a mean 122 K (23% of the absolute temperature; +89 K with its sign) in 11 lowest reported temperatures of growth, most of all on the nitrides, against 79 K for guessing their median. In 11 temperatures of decomposition, many only bounds and none on Cu or Ni, it was off by 264 K (51%; +264 K), or 135 K (26%; +84 K) with graphite, against 66 K. Those figures count as 650 °C the 2 that didn't grow below that, and the 7 that didn't decompose (1 with graphite)."], "members": [{"member": "Rh(C2H4)2(acac)", "note": "None up to 923 K in RPBE. Perhaps lower in rev-vdW-DF2, r²SCAN+rVV10 and optB88-vdW. The precursor's carbon has no sink in the model's main runs, so any that stays shuts the face, and limits the growth by assumption. A lack of deposition by the precursor alone, or a window's upper end, is therefore no sign that it's stable. In the other limit, if its carbon can also become graphite with no barrier, which may be too easy, the precursor alone first goes on depositing at 175 °C in rev-vdW-DF2. Only bare C atoms and chains become graphite, so any other fragments can jam the face, and delay that by over 100 K. Near or below the simulated amounts of O*, DFT's layers rebuild the face or react, so their saturation is unsure, and a real face may go on reacting.", "rev-vdW-DF2": 323.0, "r²SCAN+rVV10": 323.0, "optB88-vdW": 323.0}, {"member": "Rh(C2H4)2Cp", "note": "Perhaps lower in rev-vdW-DF2, r²SCAN+rVV10 and optB88-vdW. As the precursor lands, a ligand already lets go of much of its hold on the metal, so its binding includes that, and its first barriers aren't those of the whole molecule. Whether a search finds such a form is partly chance, and can make similar precursors' binding differ by over 2 eV. The precursor's carbon has no sink in the model's main runs, so any that stays shuts the face, and limits the growth by assumption. A lack of deposition by the precursor alone, or a window's upper end, is therefore no sign that it's stable. In the other limit, if its carbon can also become graphite with no barrier, which may be too easy, the precursor alone first goes on depositing at 225 °C in rev-vdW-DF2. Only bare C atoms and chains become graphite, so any other fragments can jam the face, and delay that by over 100 K.", "rev-vdW-DF2": 323.0, "r²SCAN+rVV10": 323.0, "optB88-vdW": 323.0, "RPBE": 373.0}, {"member": "Rh(CH2CHCH2)(CO)2", "note": "Perhaps lower in rev-vdW-DF2, r²SCAN+rVV10, optB88-vdW and RPBE. The precursor's carbon has no sink in the model's main runs, so any that stays shuts the face, and limits the growth by assumption. A lack of deposition by the precursor alone, or a window's upper end, is therefore no sign that it's stable. In the other limit, if its carbon can also become graphite with no barrier, which may be too easy, the precursor alone first goes on depositing at 175 °C in rev-vdW-DF2. Only bare C atoms and chains become graphite, so any other fragments can jam the face, and delay that by over 100 K. Near or below the simulated amounts of C* and O*, DFT's layers rebuild the face or react, so their saturation is unsure, and a real face may go on reacting.", "rev-vdW-DF2": 323.0, "r²SCAN+rVV10": 323.0, "optB88-vdW": 323.0, "RPBE": 323.0}, {"member": "Rh(CH2CHCH2)3", "note": "Perhaps lower in rev-vdW-DF2, r²SCAN+rVV10, optB88-vdW and RPBE. As the precursor lands, a ligand already lets go of much of its hold on the metal, so its binding includes that, and its first barriers aren't those of the whole molecule. Whether a search finds such a form is partly chance, and can make similar precursors' binding differ by over 2 eV. The precursor's carbon has no sink in the model's main runs, so any that stays shuts the face, and limits the growth by assumption. A lack of deposition by the precursor alone, or a window's upper end, is therefore no sign that it's stable. In the other limit, if its carbon can also become graphite with no barrier, which may be too easy, the precursor alone first goes on depositing at 200 °C in rev-vdW-DF2. Only bare C atoms and chains become graphite, so any other fragments can jam the face, and delay that by over 100 K. Near or below the simulated amounts of C*, DFT's layers rebuild the face or react, so their saturation is unsure, and a real face may go on reacting.", "rev-vdW-DF2": 323.0, "r²SCAN+rVV10": 323.0, "optB88-vdW": 323.0, "RPBE": 323.0}, {"member": "Rh(CH2CHCHCH2)Cp", "note": "Perhaps lower in rev-vdW-DF2, r²SCAN+rVV10, optB88-vdW and RPBE. As the precursor lands, a ligand already lets go of much of its hold on the metal, so its binding includes that, and its first barriers aren't those of the whole molecule. Whether a search finds such a form is partly chance, and can make similar precursors' binding differ by over 2 eV. The precursor's carbon has no sink in the model's main runs, so any that stays shuts the face, and limits the growth by assumption. A lack of deposition by the precursor alone, or a window's upper end, is therefore no sign that it's stable. In the other limit, if its carbon can also become graphite with no barrier, which may be too easy, the precursor alone first goes on depositing at 275 °C in rev-vdW-DF2. Only bare C atoms and chains become graphite, so any other fragments can jam the face, and delay that by over 100 K.", "rev-vdW-DF2": 323.0, "r²SCAN+rVV10": 323.0, "optB88-vdW": 323.0, "RPBE": 323.0}, {"member": "Rh(EtCp)(chd)", "note": "None up to 923 K in RPBE. Perhaps lower in rev-vdW-DF2, r²SCAN+rVV10 and optB88-vdW. The precursor's carbon has no sink in the model's main runs, so any that stays shuts the face, and limits the growth by assumption. A lack of deposition by the precursor alone, or a window's upper end, is therefore no sign that it's stable. In the other limit, if its carbon can also become graphite with no barrier, which may be too easy, the precursor alone first goes on depositing at 275 °C in rev-vdW-DF2. Only bare C atoms and chains become graphite, so any other fragments can jam the face, and delay that by over 100 K.", "rev-vdW-DF2": 323.0, "r²SCAN+rVV10": 323.0, "optB88-vdW": 323.0}, {"member": "Rh(EtCp)(cod)", "note": "Perhaps lower in rev-vdW-DF2, r²SCAN+rVV10 and optB88-vdW. The precursor's carbon has no sink in the model's main runs, so any that stays shuts the face, and limits the growth by assumption. A lack of deposition by the precursor alone, or a window's upper end, is therefore no sign that it's stable. In the other limit, if its carbon can also become graphite with no barrier, which may be too easy, the precursor alone first goes on depositing at 275 °C in rev-vdW-DF2. Only bare C atoms and chains become graphite, so any other fragments can jam the face, and delay that by over 100 K.", "rev-vdW-DF2": 323.0, "r²SCAN+rVV10": 323.0, "optB88-vdW": 323.0, "RPBE": 873.0}, {"member": "Rh(MeCp)(chd)", "note": "None up to 923 K in RPBE. Perhaps lower in rev-vdW-DF2, r²SCAN+rVV10 and optB88-vdW. The precursor's carbon has no sink in the model's main runs, so any that stays shuts the face, and limits the growth by assumption. A lack of deposition by the precursor alone, or a window's upper end, is therefore no sign that it's stable. In the other limit, if its carbon can also become graphite with no barrier, which may be too easy, the precursor alone first goes on depositing at 275 °C in rev-vdW-DF2. Only bare C atoms and chains become graphite, so any other fragments can jam the face, and delay that by over 100 K.", "rev-vdW-DF2": 323.0, "r²SCAN+rVV10": 323.0, "optB88-vdW": 323.0}, {"member": "Rh(acac)(CO)2", "note": "Perhaps lower in rev-vdW-DF2, r²SCAN+rVV10, optB88-vdW and RPBE. The precursor's carbon has no sink in the model's main runs, so any that stays shuts the face, and limits the growth by assumption. A lack of deposition by the precursor alone, or a window's upper end, is therefore no sign that it's stable. Only bare C atoms and chains become graphite, so any other fragments can jam the face, and delay that by over 100 K. Near or below the simulated amounts of C* and O*, DFT's layers rebuild the face or react, so their saturation is unsure, and a real face may go on reacting.", "rev-vdW-DF2": 323.0, "r²SCAN+rVV10": 323.0, "optB88-vdW": 323.0, "RPBE": 323.0}, {"member": "Rh(acac)(cod)", "note": "None up to 923 K in RPBE. Perhaps lower in rev-vdW-DF2, r²SCAN+rVV10 and optB88-vdW. The precursor's carbon has no sink in the model's main runs, so any that stays shuts the face, and limits the growth by assumption. A lack of deposition by the precursor alone, or a window's upper end, is therefore no sign that it's stable. In the other limit, if its carbon can also become graphite with no barrier, which may be too easy, the precursor alone first goes on depositing at 275 °C in rev-vdW-DF2. Only bare C atoms and chains become graphite, so any other fragments can jam the face, and delay that by over 100 K. Near or below the simulated amounts of O*, DFT's layers rebuild the face or react, so their saturation is unsure, and a real face may go on reacting.", "rev-vdW-DF2": 323.0, "r²SCAN+rVV10": 323.0, "optB88-vdW": 323.0}, {"member": "Rh(acac)3", "note": "None up to 923 K in RPBE. Perhaps lower in rev-vdW-DF2, r²SCAN+rVV10 and optB88-vdW. The precursor's carbon has no sink in the model's main runs, so any that stays shuts the face, and limits the growth by assumption. A lack of deposition by the precursor alone, or a window's upper end, is therefore no sign that it's stable. In the other limit, if its carbon can also become graphite with no barrier, which may be too easy, the precursor alone first goes on depositing at 225 °C in rev-vdW-DF2. Only bare C atoms and chains become graphite, so any other fragments can jam the face, and delay that by over 100 K. Near or below the simulated amounts of O*, DFT's layers rebuild the face or react, so their saturation is unsure, and a real face may go on reacting.", "rev-vdW-DF2": 323.0, "r²SCAN+rVV10": 323.0, "optB88-vdW": 323.0}, {"member": "Rh(cod)Cp", "note": "None up to 923 K in RPBE. Perhaps lower in rev-vdW-DF2, r²SCAN+rVV10 and optB88-vdW. The precursor's carbon has no sink in the model's main runs, so any that stays shuts the face, and limits the growth by assumption. A lack of deposition by the precursor alone, or a window's upper end, is therefore no sign that it's stable. In the other limit, if its carbon can also become graphite with no barrier, which may be too easy, the precursor alone first goes on depositing at 275 °C in rev-vdW-DF2. Only bare C atoms and chains become graphite, so any other fragments can jam the face, and delay that by over 100 K.", "rev-vdW-DF2": 323.0, "r²SCAN+rVV10": 323.0, "optB88-vdW": 323.0}, {"member": "Rh(hfac)(CO)2", "note": "Perhaps lower in rev-vdW-DF2, r²SCAN+rVV10, optB88-vdW and RPBE. Its outcome depends on steps whose tops weren't found. The precursor's carbon has no sink in the model's main runs, so any that stays shuts the face, and limits the growth by assumption. A lack of deposition by the precursor alone, or a window's upper end, is therefore no sign that it's stable. In the other limit, if its carbon can also become graphite with no barrier, which may be too easy, the precursor alone still stops up to 650 °C in rev-vdW-DF2. Other residues, or fragments that don't reach bare C, can still shut the face, so that is no sign of stability either. Near or below the simulated amounts of O*, DFT's layers rebuild the face or react, so their saturation is unsure, and a real face may go on reacting.", "rev-vdW-DF2": 323.0, "r²SCAN+rVV10": 323.0, "optB88-vdW": 323.0, "RPBE": 323.0}, {"member": "RhCp(CO)2", "note": "Perhaps lower in rev-vdW-DF2 and RPBE. As the precursor lands, a ligand already lets go of much of its hold on the metal, so its binding includes that, and its first barriers aren't those of the whole molecule. Whether a search finds such a form is partly chance, and can make similar precursors' binding differ by over 2 eV. The precursor's carbon has no sink in the model's main runs, so any that stays shuts the face, and limits the growth by assumption. A lack of deposition by the precursor alone, or a window's upper end, is therefore no sign that it's stable. In the other limit, if its carbon can also become graphite with no barrier, which may be too easy, the precursor alone first goes on depositing at 250 °C in rev-vdW-DF2. Only bare C atoms and chains become graphite, so any other fragments can jam the face, and delay that by over 100 K. Near or below the simulated amounts of O*, DFT's layers rebuild the face or react, so their saturation is unsure, and a real face may go on reacting.", "rev-vdW-DF2": 323.0, "r²SCAN+rVV10": 348.0, "optB88-vdW": 348.0, "RPBE": 323.0}, {"member": "[RhCl(CO)2]2", "note": "None up to 923 K in rev-vdW-DF2, r²SCAN+rVV10, optB88-vdW and RPBE. The precursor's carbon has no sink in the model's main runs, so any that stays shuts the face, and limits the growth by assumption. A lack of deposition by the precursor alone, or a window's upper end, is therefore no sign that it's stable. In the other limit, if its carbon can also become graphite with no barrier, which may be too easy, the precursor alone first goes on depositing at 200 °C in rev-vdW-DF2. Only bare C atoms and chains become graphite, so any other fragments can jam the face, and delay that by over 100 K. RhCl3 (which is assumed to be as volatile as RhI3) leaves as fast as its vapour pressure in the model allows at 475 to 575 °C in rev-vdW-DF2; 550 to 650 °C in r²SCAN+rVV10; 525 to 650 °C in optB88-vdW. That rate is an upper bound, and the pressure can be several powers of ten off, so any etching, onset or end of growth there is unsure. Near or below the simulated amounts of O*, DFT's layers rebuild the face or react, so their saturation is unsure, and a real face may go on reacting."}], "agreement": {"margin": 25.0, "all methods but RPBE": {"on_each_member's_sign": {"agree": 14, "disagree": 0}, "on_each_pair's_order": {"agree": 0, "disagree": 0, "too_close_to_tell": 91}}, "all methods": {"on_each_member's_sign": {"agree": 14, "disagree": 0}, "on_each_pair's_order": {"agree": 0, "disagree": 0, "too_close_to_tell": 91}}, "r²SCAN+rVV10 against rev-vdW-DF2": {"on_each_member's_sign": {"agree": 14, "disagree": 0}, "on_each_pair's_order": {"agree": 0, "disagree": 0, "too_close_to_tell": 91}, "mean_difference": 1.79, "mean_absolute_difference_as_percent_of_the_mean_size": 0.6, "mean_absolute_difference_in_changes_between_members_as_percent_of_their_mean_size": null}, "optB88-vdW against rev-vdW-DF2": {"on_each_member's_sign": {"agree": 14, "disagree": 0}, "on_each_pair's_order": {"agree": 0, "disagree": 0, "too_close_to_tell": 91}, "mean_difference": 1.79, "mean_absolute_difference_as_percent_of_the_mean_size": 0.6, "mean_absolute_difference_in_changes_between_members_as_percent_of_their_mean_size": null}, "RPBE against rev-vdW-DF2": {"on_each_member's_sign": {"agree": 8, "disagree": 0}, "on_each_pair's_order": {"agree": 0, "disagree": 0, "too_close_to_tell": 28}, "mean_absolute_difference_as_percent_of_the_mean_size": 23.2, "mean_absolute_difference_in_changes_between_members_as_percent_of_their_mean_size": null}}}, {"quantity": "the lowest temperature at which the precursor by itself goes on depositing if its carbon can also become graphite with no barrier, in K", "methods_and_checks": ["Our own mean-field simulations of thermal ALD on one face of the film, every 25 °C from 50 to 650 °C, with rate constants from plane-wave DFT: rev-vdW-DF2's structures and vibrations, and each functional's single points. Doses are 10 Pa of the precursor for 2 s and 100 Pa of each co-reactant for 10 s. optB88-vdW is close kin to rev-vdW-DF2, and RPBE has no dispersion, which can give a molecule a false barrier to landing. The model has only the film's own surface and buries free carbon only where a quantity says so, so it can miss the decomposition that ends a real window. It assumes that by-products never return, so that an uphill cycle can run, that a dose of Si or B limits itself, and that just one layer of a compound film can react in a cycle, and mixes freely. It also assumes that H and a co-reactant's own species don't crowd the precursor's, though in DFT's layers they do. Many windows rest on that, so a note gives rev-vdW-DF2's value with shared crowding where it differs. Each cycle has its own list of steps, whose choice can change a carbon-bearing precursor's growth hundreds of times, and decide whether there is any. A full layer can jam, since a step's products need their whole size in it, which can give a false lack of growth. Growth can be very sensitive to those sizes: making one residue 7% smaller cut one cycle's a hundredfold, and giving fragments that differ only in H their own sizes, in place of one, moved some onsets by over 200 K, in several functionals alike. Growth counts as the film's where it's near its composition, the precursor doesn't go on depositing with its residues, and no one foreign solid stays favoured, with over one atom a nm² of its foreign elements on the face, through all the doses (in unlimited growth, the precursor's) of the last cycle, or of most of the last ones where they swing. One usually is after some dose, so a real film may be impure. Growth doesn't count as self-limited where a longer dose of the precursor, or of a co-reactant with Al or Zn, was found to raise the deposit steeply, to several layers. All four functionals put every checked deposition from a halide, a carbonyl or RuO4 too far uphill, by about half of its enthalpy's mean size, so a lack of growth, or etching, may be false even where they agree. This model missed our pass mark against published processes (70% of each outcome right, and temperatures within 50 K, better than guessing their median and 75% in order). So did an earlier version, whose cases guided its changes. It ran at its own doses, on flat faces, and is fitted to no case, but wasn't built blind to any. Growth counted, self-limited or not, at any temperature that the paper tried, unless one foreign solid stayed favoured. The figures are rev-vdW-DF2's. Its new cases are too few for a pass. Of 6 processes that grew the metal, it grew it in 3, but all of those are just old cases with one more dose. In 6 that grew an oxide or a nitride, it grew no metal, but nothing else either. For 7 precursors, its temperatures of decomposition were a mean 219 K from the published ones (42% of the absolute temperature; +162 K with its sign), or 120 K (23%; +40 K) if their carbon can become graphite, against 85 K for guessing their median. Many of the published ones are only upper bounds, and one is disputed. On the old cases, which are no test of the changes, it grew the metal in 19 of the 24 that did (RPBE in 4, and rev-vdW-DF2 in 2 if every adsorbate crowds every other), and wrongly in 3 of the 11 that didn't. It was off by 78 K (16%; +58 K) in 18 lowest reported temperatures of growth, against 47 K for guessing, and by 267 K (50%; +255 K) in 8 of decomposition, or 126 K (24%; +37 K) with graphite, against 86 K. Temperatures outside 50 to 650 °C count as those ends, and without graphite 9 of the 15 precursors didn't decompose below 650 °C. Most of the processes that grew the metal burn the ligands of Ru, Rh or Ir, and none confirms the model's growth from a chloride, or of a silicide or an aluminide. The model also missed our pass mark on published processes for Co, Cu, Ni, Pt, W and four nitrides, with no silicide or aluminide among them. They were listed beforehand, but the model was then changed after runs on closely related cycles, and a few weren't calculated. In rev-vdW-DF2 it grew the metal in 13 of 15 that did (7 if every adsorbate crowds every other, and 4 in RPBE), though two of those were only a Cu precursor's own decomposition. The count stayed at 13 until more of nitrogen's steps were added, which made it 14, but that came after these results had been seen, so the gain is no test. It grew the metal in just 2 of 12 more that had been set aside as poorer tests. It grew a conducting nitride in 2 of 10 that did, and only from 450 °C. Of 28 that gave an oxide, another nitride or nothing, it wrongly grew the conductor in 11 (4 with that crowding), and nothing in 14. With O₂ or O₃ as the only co-reactant, all 12 processes of Co, Cu, Ni and W really gave oxides, but it gave the metal in 7. It was off by a mean 122 K (23% of the absolute temperature; +89 K with its sign) in 11 lowest reported temperatures of growth, most of all on the nitrides, against 79 K for guessing their median. In 11 temperatures of decomposition, many only bounds and none on Cu or Ni, it was off by 264 K (51%; +264 K), or 135 K (26%; +84 K) with graphite, against 66 K. Those figures count as 650 °C the 2 that didn't grow below that, and the 7 that didn't decompose (1 with graphite)."], "members": [{"member": "Rh(C2H4)2(acac)", "note": "No temperature can be given in RPBE. The precursor's carbon has no sink in the model's main runs, so any that stays shuts the face, and limits the growth by assumption. A lack of deposition by the precursor alone, or a window's upper end, is therefore no sign that it's stable. In the other limit, if its carbon can also become graphite with no barrier, which may be too easy, the precursor alone first goes on depositing at 175 °C in rev-vdW-DF2. Only bare C atoms and chains become graphite, so any other fragments can jam the face, and delay that by over 100 K. Near or below the simulated amounts of O*, DFT's layers rebuild the face or react, so their saturation is unsure, and a real face may go on reacting.", "rev-vdW-DF2": 448.0, "r²SCAN+rVV10": 473.0, "optB88-vdW": 423.0}, {"member": "Rh(C2H4)2Cp", "note": "With shared crowding, 473 K. As the precursor lands, a ligand already lets go of much of its hold on the metal, so its binding includes that, and its first barriers aren't those of the whole molecule. Whether a search finds such a form is partly chance, and can make similar precursors' binding differ by over 2 eV. The precursor's carbon has no sink in the model's main runs, so any that stays shuts the face, and limits the growth by assumption. A lack of deposition by the precursor alone, or a window's upper end, is therefore no sign that it's stable. In the other limit, if its carbon can also become graphite with no barrier, which may be too easy, the precursor alone first goes on depositing at 225 °C in rev-vdW-DF2. Only bare C atoms and chains become graphite, so any other fragments can jam the face, and delay that by over 100 K.", "rev-vdW-DF2": 498.0, "r²SCAN+rVV10": 523.0, "optB88-vdW": 448.0, "RPBE": 473.0}, {"member": "Rh(CH2CHCH2)(CO)2", "note": "With shared crowding, 498 K. The precursor's carbon has no sink in the model's main runs, so any that stays shuts the face, and limits the growth by assumption. A lack of deposition by the precursor alone, or a window's upper end, is therefore no sign that it's stable. In the other limit, if its carbon can also become graphite with no barrier, which may be too easy, the precursor alone first goes on depositing at 175 °C in rev-vdW-DF2. Only bare C atoms and chains become graphite, so any other fragments can jam the face, and delay that by over 100 K. Near or below the simulated amounts of C* and O*, DFT's layers rebuild the face or react, so their saturation is unsure, and a real face may go on reacting.", "rev-vdW-DF2": 448.0, "r²SCAN+rVV10": 448.0, "optB88-vdW": 448.0, "RPBE": 473.0}, {"member": "Rh(CH2CHCH2)3", "note": "With shared crowding, 498 K. As the precursor lands, a ligand already lets go of much of its hold on the metal, so its binding includes that, and its first barriers aren't those of the whole molecule. Whether a search finds such a form is partly chance, and can make similar precursors' binding differ by over 2 eV. The precursor's carbon has no sink in the model's main runs, so any that stays shuts the face, and limits the growth by assumption. A lack of deposition by the precursor alone, or a window's upper end, is therefore no sign that it's stable. In the other limit, if its carbon can also become graphite with no barrier, which may be too easy, the precursor alone first goes on depositing at 200 °C in rev-vdW-DF2. Only bare C atoms and chains become graphite, so any other fragments can jam the face, and delay that by over 100 K. Near or below the simulated amounts of C*, DFT's layers rebuild the face or react, so their saturation is unsure, and a real face may go on reacting.", "rev-vdW-DF2": 473.0, "r²SCAN+rVV10": 473.0, "optB88-vdW": 473.0, "RPBE": 473.0}, {"member": "Rh(CH2CHCHCH2)Cp", "note": "As the precursor lands, a ligand already lets go of much of its hold on the metal, so its binding includes that, and its first barriers aren't those of the whole molecule. Whether a search finds such a form is partly chance, and can make similar precursors' binding differ by over 2 eV. The precursor's carbon has no sink in the model's main runs, so any that stays shuts the face, and limits the growth by assumption. A lack of deposition by the precursor alone, or a window's upper end, is therefore no sign that it's stable. In the other limit, if its carbon can also become graphite with no barrier, which may be too easy, the precursor alone first goes on depositing at 275 °C in rev-vdW-DF2. Only bare C atoms and chains become graphite, so any other fragments can jam the face, and delay that by over 100 K.", "rev-vdW-DF2": 548.0, "r²SCAN+rVV10": 623.0, "optB88-vdW": 473.0, "RPBE": 473.0}, {"member": "Rh(EtCp)(chd)", "note": "No temperature can be given in RPBE. With shared crowding, 573 K. The precursor's carbon has no sink in the model's main runs, so any that stays shuts the face, and limits the growth by assumption. A lack of deposition by the precursor alone, or a window's upper end, is therefore no sign that it's stable. In the other limit, if its carbon can also become graphite with no barrier, which may be too easy, the precursor alone first goes on depositing at 275 °C in rev-vdW-DF2. Only bare C atoms and chains become graphite, so any other fragments can jam the face, and delay that by over 100 K.", "rev-vdW-DF2": 548.0, "r²SCAN+rVV10": 598.0, "optB88-vdW": 548.0}, {"member": "Rh(EtCp)(cod)", "note": "No temperature can be given in RPBE. With shared crowding, 573 K. The precursor's carbon has no sink in the model's main runs, so any that stays shuts the face, and limits the growth by assumption. A lack of deposition by the precursor alone, or a window's upper end, is therefore no sign that it's stable. In the other limit, if its carbon can also become graphite with no barrier, which may be too easy, the precursor alone first goes on depositing at 275 °C in rev-vdW-DF2. Only bare C atoms and chains become graphite, so any other fragments can jam the face, and delay that by over 100 K.", "rev-vdW-DF2": 548.0, "r²SCAN+rVV10": 598.0, "optB88-vdW": 548.0}, {"member": "Rh(MeCp)(chd)", "note": "No temperature can be given in RPBE. The precursor's carbon has no sink in the model's main runs, so any that stays shuts the face, and limits the growth by assumption. A lack of deposition by the precursor alone, or a window's upper end, is therefore no sign that it's stable. In the other limit, if its carbon can also become graphite with no barrier, which may be too easy, the precursor alone first goes on depositing at 275 °C in rev-vdW-DF2. Only bare C atoms and chains become graphite, so any other fragments can jam the face, and delay that by over 100 K.", "rev-vdW-DF2": 548.0, "r²SCAN+rVV10": 573.0, "optB88-vdW": 548.0}, {"member": "Rh(acac)(CO)2", "note": "The precursor's carbon has no sink in the model's main runs, so any that stays shuts the face, and limits the growth by assumption. A lack of deposition by the precursor alone, or a window's upper end, is therefore no sign that it's stable. Only bare C atoms and chains become graphite, so any other fragments can jam the face, and delay that by over 100 K. Near or below the simulated amounts of C* and O*, DFT's layers rebuild the face or react, so their saturation is unsure, and a real face may go on reacting.", "rev-vdW-DF2": 398.0, "r²SCAN+rVV10": 448.0, "optB88-vdW": 448.0, "RPBE": 398.0}, {"member": "Rh(acac)(cod)", "note": "No temperature can be given in RPBE. The precursor's carbon has no sink in the model's main runs, so any that stays shuts the face, and limits the growth by assumption. A lack of deposition by the precursor alone, or a window's upper end, is therefore no sign that it's stable. In the other limit, if its carbon can also become graphite with no barrier, which may be too easy, the precursor alone first goes on depositing at 275 °C in rev-vdW-DF2. Only bare C atoms and chains become graphite, so any other fragments can jam the face, and delay that by over 100 K. Near or below the simulated amounts of O*, DFT's layers rebuild the face or react, so their saturation is unsure, and a real face may go on reacting.", "rev-vdW-DF2": 548.0, "r²SCAN+rVV10": 598.0, "optB88-vdW": 548.0}, {"member": "Rh(acac)3", "note": "No temperature can be given in RPBE. The precursor's carbon has no sink in the model's main runs, so any that stays shuts the face, and limits the growth by assumption. A lack of deposition by the precursor alone, or a window's upper end, is therefore no sign that it's stable. In the other limit, if its carbon can also become graphite with no barrier, which may be too easy, the precursor alone first goes on depositing at 225 °C in rev-vdW-DF2. Only bare C atoms and chains become graphite, so any other fragments can jam the face, and delay that by over 100 K. Near or below the simulated amounts of O*, DFT's layers rebuild the face or react, so their saturation is unsure, and a real face may go on reacting.", "rev-vdW-DF2": 498.0, "r²SCAN+rVV10": 523.0, "optB88-vdW": 473.0}, {"member": "Rh(cod)Cp", "note": "No temperature can be given in RPBE. The precursor's carbon has no sink in the model's main runs, so any that stays shuts the face, and limits the growth by assumption. A lack of deposition by the precursor alone, or a window's upper end, is therefore no sign that it's stable. In the other limit, if its carbon can also become graphite with no barrier, which may be too easy, the precursor alone first goes on depositing at 275 °C in rev-vdW-DF2. Only bare C atoms and chains become graphite, so any other fragments can jam the face, and delay that by over 100 K.", "rev-vdW-DF2": 548.0, "r²SCAN+rVV10": 598.0, "optB88-vdW": 573.0}, {"member": "Rh(hfac)(CO)2", "note": "No temperature can be given in rev-vdW-DF2, r²SCAN+rVV10, optB88-vdW and RPBE. Its outcome depends on steps whose tops weren't found. The precursor's carbon has no sink in the model's main runs, so any that stays shuts the face, and limits the growth by assumption. A lack of deposition by the precursor alone, or a window's upper end, is therefore no sign that it's stable. In the other limit, if its carbon can also become graphite with no barrier, which may be too easy, the precursor alone still stops up to 650 °C in rev-vdW-DF2. Other residues, or fragments that don't reach bare C, can still shut the face, so that is no sign of stability either. Near or below the simulated amounts of O*, DFT's layers rebuild the face or react, so their saturation is unsure, and a real face may go on reacting."}, {"member": "RhCp(CO)2", "note": "As the precursor lands, a ligand already lets go of much of its hold on the metal, so its binding includes that, and its first barriers aren't those of the whole molecule. Whether a search finds such a form is partly chance, and can make similar precursors' binding differ by over 2 eV. The precursor's carbon has no sink in the model's main runs, so any that stays shuts the face, and limits the growth by assumption. A lack of deposition by the precursor alone, or a window's upper end, is therefore no sign that it's stable. In the other limit, if its carbon can also become graphite with no barrier, which may be too easy, the precursor alone first goes on depositing at 250 °C in rev-vdW-DF2. Only bare C atoms and chains become graphite, so any other fragments can jam the face, and delay that by over 100 K. Near or below the simulated amounts of O*, DFT's layers rebuild the face or react, so their saturation is unsure, and a real face may go on reacting.", "rev-vdW-DF2": 523.0, "r²SCAN+rVV10": 548.0, "optB88-vdW": 498.0, "RPBE": 498.0}, {"member": "[RhCl(CO)2]2", "note": "The precursor's carbon has no sink in the model's main runs, so any that stays shuts the face, and limits the growth by assumption. A lack of deposition by the precursor alone, or a window's upper end, is therefore no sign that it's stable. In the other limit, if its carbon can also become graphite with no barrier, which may be too easy, the precursor alone first goes on depositing at 200 °C in rev-vdW-DF2. Only bare C atoms and chains become graphite, so any other fragments can jam the face, and delay that by over 100 K. RhCl3 (which is assumed to be as volatile as RhI3) leaves as fast as its vapour pressure in the model allows at 475 to 575 °C in rev-vdW-DF2; 550 to 650 °C in r²SCAN+rVV10; 525 to 650 °C in optB88-vdW. That rate is an upper bound, and the pressure can be several powers of ten off, so any etching, onset or end of growth there is unsure. Near or below the simulated amounts of O*, DFT's layers rebuild the face or react, so their saturation is unsure, and a real face may go on reacting.", "rev-vdW-DF2": 473.0, "r²SCAN+rVV10": 548.0, "optB88-vdW": 473.0, "RPBE": 448.0}], "agreement": {"margin": 25.0, "all methods but RPBE": {"on_each_member's_sign": {"agree": 14, "disagree": 0}, "on_each_pair's_order": {"agree": 39, "disagree": 1, "too_close_to_tell": 51}}, "all methods": {"on_each_member's_sign": {"agree": 14, "disagree": 0}, "on_each_pair's_order": {"agree": 38, "disagree": 1, "too_close_to_tell": 52}}, "r²SCAN+rVV10 against rev-vdW-DF2": {"on_each_member's_sign": {"agree": 14, "disagree": 0}, "on_each_pair's_order": {"agree": 52, "disagree": 0, "too_close_to_tell": 39}, "mean_difference": 37.5, "mean_absolute_difference_as_percent_of_the_mean_size": 7.4, "mean_absolute_difference_in_changes_between_members_as_percent_of_their_mean_size": 48.3}, "optB88-vdW against rev-vdW-DF2": {"on_each_member's_sign": {"agree": 14, "disagree": 0}, "on_each_pair's_order": {"agree": 40, "disagree": 0, "too_close_to_tell": 51}, "mean_difference": -8.93, "mean_absolute_difference_as_percent_of_the_mean_size": 3.9, "mean_absolute_difference_in_changes_between_members_as_percent_of_their_mean_size": 59.2}, "RPBE against rev-vdW-DF2": {"on_each_member's_sign": {"agree": 7, "disagree": 0}, "on_each_pair's_order": {"agree": 7, "disagree": 0, "too_close_to_tell": 14}, "mean_difference": -17.9, "mean_absolute_difference_as_percent_of_the_mean_size": 5.2, "mean_absolute_difference_in_changes_between_members_as_percent_of_their_mean_size": 60.0}}}, {"quantity": "the width of the film's window of self-limited growth up to 400 °C, in K (25 for each temperature in it)", "methods_and_checks": ["Our own mean-field simulations of thermal ALD on one face of the film, every 25 °C from 50 to 650 °C, with rate constants from plane-wave DFT: rev-vdW-DF2's structures and vibrations, and each functional's single points. Doses are 10 Pa of the precursor for 2 s and 100 Pa of each co-reactant for 10 s. optB88-vdW is close kin to rev-vdW-DF2, and RPBE has no dispersion, which can give a molecule a false barrier to landing. The model has only the film's own surface and buries free carbon only where a quantity says so, so it can miss the decomposition that ends a real window. It assumes that by-products never return, so that an uphill cycle can run, that a dose of Si or B limits itself, and that just one layer of a compound film can react in a cycle, and mixes freely. It also assumes that H and a co-reactant's own species don't crowd the precursor's, though in DFT's layers they do. Many windows rest on that, so a note gives rev-vdW-DF2's value with shared crowding where it differs. Each cycle has its own list of steps, whose choice can change a carbon-bearing precursor's growth hundreds of times, and decide whether there is any. A full layer can jam, since a step's products need their whole size in it, which can give a false lack of growth. Growth can be very sensitive to those sizes: making one residue 7% smaller cut one cycle's a hundredfold, and giving fragments that differ only in H their own sizes, in place of one, moved some onsets by over 200 K, in several functionals alike. Growth counts as the film's where it's near its composition, the precursor doesn't go on depositing with its residues, and no one foreign solid stays favoured, with over one atom a nm² of its foreign elements on the face, through all the doses (in unlimited growth, the precursor's) of the last cycle, or of most of the last ones where they swing. One usually is after some dose, so a real film may be impure. Growth doesn't count as self-limited where a longer dose of the precursor, or of a co-reactant with Al or Zn, was found to raise the deposit steeply, to several layers. All four functionals put every checked deposition from a halide, a carbonyl or RuO4 too far uphill, by about half of its enthalpy's mean size, so a lack of growth, or etching, may be false even where they agree. This model missed our pass mark against published processes (70% of each outcome right, and temperatures within 50 K, better than guessing their median and 75% in order). So did an earlier version, whose cases guided its changes. It ran at its own doses, on flat faces, and is fitted to no case, but wasn't built blind to any. Growth counted, self-limited or not, at any temperature that the paper tried, unless one foreign solid stayed favoured. The figures are rev-vdW-DF2's. Its new cases are too few for a pass. Of 6 processes that grew the metal, it grew it in 3, but all of those are just old cases with one more dose. In 6 that grew an oxide or a nitride, it grew no metal, but nothing else either. For 7 precursors, its temperatures of decomposition were a mean 219 K from the published ones (42% of the absolute temperature; +162 K with its sign), or 120 K (23%; +40 K) if their carbon can become graphite, against 85 K for guessing their median. Many of the published ones are only upper bounds, and one is disputed. On the old cases, which are no test of the changes, it grew the metal in 19 of the 24 that did (RPBE in 4, and rev-vdW-DF2 in 2 if every adsorbate crowds every other), and wrongly in 3 of the 11 that didn't. It was off by 78 K (16%; +58 K) in 18 lowest reported temperatures of growth, against 47 K for guessing, and by 267 K (50%; +255 K) in 8 of decomposition, or 126 K (24%; +37 K) with graphite, against 86 K. Temperatures outside 50 to 650 °C count as those ends, and without graphite 9 of the 15 precursors didn't decompose below 650 °C. Most of the processes that grew the metal burn the ligands of Ru, Rh or Ir, and none confirms the model's growth from a chloride, or of a silicide or an aluminide. The model also missed our pass mark on published processes for Co, Cu, Ni, Pt, W and four nitrides, with no silicide or aluminide among them. They were listed beforehand, but the model was then changed after runs on closely related cycles, and a few weren't calculated. In rev-vdW-DF2 it grew the metal in 13 of 15 that did (7 if every adsorbate crowds every other, and 4 in RPBE), though two of those were only a Cu precursor's own decomposition. The count stayed at 13 until more of nitrogen's steps were added, which made it 14, but that came after these results had been seen, so the gain is no test. It grew the metal in just 2 of 12 more that had been set aside as poorer tests. It grew a conducting nitride in 2 of 10 that did, and only from 450 °C. Of 28 that gave an oxide, another nitride or nothing, it wrongly grew the conductor in 11 (4 with that crowding), and nothing in 14. With O₂ or O₃ as the only co-reactant, all 12 processes of Co, Cu, Ni and W really gave oxides, but it gave the metal in 7. It was off by a mean 122 K (23% of the absolute temperature; +89 K with its sign) in 11 lowest reported temperatures of growth, most of all on the nitrides, against 79 K for guessing their median. In 11 temperatures of decomposition, many only bounds and none on Cu or Ni, it was off by 264 K (51%; +264 K), or 135 K (26%; +84 K) with graphite, against 66 K. Those figures count as 650 °C the 2 that didn't grow below that, and the 7 that didn't decompose (1 with graphite)."], "members": [{"member": "Rh(C2H4)2(acac)", "note": "With shared crowding, 0 K. The precursor's own deposition leaves 100 K of rev-vdW-DF2's window if its carbon can also become graphite with no barrier. At 250 °C rev-vdW-DF2 favours solid C after Rh(C2H4)2(acac), by 0.66 eV an atom; and RhO2 after O2, by 0.48 eV an atom. The model keeps such atoms on top, for another dose to remove, so a real film may be less pure, or that solid. The precursor's carbon has no sink in the model's main runs, so any that stays shuts the face, and limits the growth by assumption. A lack of deposition by the precursor alone, or a window's upper end, is therefore no sign that it's stable. In the other limit, if its carbon can also become graphite with no barrier, which may be too easy, the precursor alone first goes on depositing at 175 °C in rev-vdW-DF2. Only bare C atoms and chains become graphite, so any other fragments can jam the face, and delay that by over 100 K. RhO2 leaves as fast as its vapour pressure in the model allows at 350 to 425 °C in RPBE. That rate is an upper bound, and the pressure can be several powers of ten off, so any etching, onset or end of growth there is unsure. Up to 400 °C the film is etched as RhO2 in only some functionals (375 to 400 °C in RPBE), so that may be their error. At 375 °C that gas's vapour pressure is about 1e-17 Pa in rev-vdW-DF2, 1e-23 Pa in r²SCAN+rVV10, 1e-18 Pa in optB88-vdW and 1e-5 Pa in RPBE. Near or below the simulated amounts of O*, DFT's layers rebuild the face or react, so their saturation is unsure, and a real face may go on reacting.", "rev-vdW-DF2": 350.0, "r²SCAN+rVV10": 325.0, "optB88-vdW": 325.0, "RPBE": 0.0}, {"member": "Rh(C2H4)2Cp", "note": "With shared crowding, 50 K. At 275 °C rev-vdW-DF2 favours solid C after Rh(C2H4)2Cp, by 0.68 eV an atom; and RhO2 after O2, by 0.46 eV an atom. The model keeps such atoms on top, for another dose to remove, so a real film may be less pure, or that solid. As the precursor lands, a ligand already lets go of much of its hold on the metal, so its binding includes that, and its first barriers aren't those of the whole molecule. Whether a search finds such a form is partly chance, and can make similar precursors' binding differ by over 2 eV. The precursor's carbon has no sink in the model's main runs, so any that stays shuts the face, and limits the growth by assumption. A lack of deposition by the precursor alone, or a window's upper end, is therefore no sign that it's stable. In the other limit, if its carbon can also become graphite with no barrier, which may be too easy, the precursor alone first goes on depositing at 225 °C in rev-vdW-DF2. Only bare C atoms and chains become graphite, so any other fragments can jam the face, and delay that by over 100 K. RhO2 leaves as fast as its vapour pressure in the model allows at 350 to 425 °C in RPBE. That rate is an upper bound, and the pressure can be several powers of ten off, so any etching, onset or end of growth there is unsure. Near or below the simulated amounts of O*, DFT's layers rebuild the face or react, so their saturation is unsure, and a real face may go on reacting.", "rev-vdW-DF2": 300.0, "r²SCAN+rVV10": 275.0, "optB88-vdW": 275.0, "RPBE": 250.0}, {"member": "Rh(CH2CHCH2)(CO)2", "note": "With shared crowding, 175 K. The precursor's own deposition leaves 150 K of rev-vdW-DF2's window if its carbon can also become graphite with no barrier. At 225 °C rev-vdW-DF2 favours solid C after Rh(CH2CHCH2)(CO)2, by 0.90 eV an atom; and RhO2 after O2, by 0.50 eV an atom. The model keeps such atoms on top, for another dose to remove, so a real film may be less pure, or that solid. The precursor's carbon has no sink in the model's main runs, so any that stays shuts the face, and limits the growth by assumption. A lack of deposition by the precursor alone, or a window's upper end, is therefore no sign that it's stable. In the other limit, if its carbon can also become graphite with no barrier, which may be too easy, the precursor alone first goes on depositing at 175 °C in rev-vdW-DF2. Only bare C atoms and chains become graphite, so any other fragments can jam the face, and delay that by over 100 K. RhO2 leaves as fast as its vapour pressure in the model allows at 350 to 425 °C in RPBE. That rate is an upper bound, and the pressure can be several powers of ten off, so any etching, onset or end of growth there is unsure. Near or below the simulated amounts of C* and O*, DFT's layers rebuild the face or react, so their saturation is unsure, and a real face may go on reacting.", "rev-vdW-DF2": 375.0, "r²SCAN+rVV10": 375.0, "optB88-vdW": 375.0, "RPBE": 325.0}, {"member": "Rh(CH2CHCH2)3", "note": "With shared crowding, 75 K. The precursor's own deposition leaves 150 K of rev-vdW-DF2's window if its carbon can also become graphite with no barrier. At 225 °C rev-vdW-DF2 favours solid C after Rh(CH2CHCH2)3, by 0.74 eV an atom; and RhO2 after O2, by 0.50 eV an atom. The model keeps such atoms on top, for another dose to remove, so a real film may be less pure, or that solid. As the precursor lands, a ligand already lets go of much of its hold on the metal, so its binding includes that, and its first barriers aren't those of the whole molecule. Whether a search finds such a form is partly chance, and can make similar precursors' binding differ by over 2 eV. The precursor's carbon has no sink in the model's main runs, so any that stays shuts the face, and limits the growth by assumption. A lack of deposition by the precursor alone, or a window's upper end, is therefore no sign that it's stable. In the other limit, if its carbon can also become graphite with no barrier, which may be too easy, the precursor alone first goes on depositing at 200 °C in rev-vdW-DF2. Only bare C atoms and chains become graphite, so any other fragments can jam the face, and delay that by over 100 K. RhO2 leaves as fast as its vapour pressure in the model allows at 350 to 425 °C in RPBE. That rate is an upper bound, and the pressure can be several powers of ten off, so any etching, onset or end of growth there is unsure. Up to 400 °C the film is etched as RhO2 in only some functionals (400 °C in RPBE), so that may be their error. At 400 °C that gas's vapour pressure is about 1e-16 Pa in rev-vdW-DF2, 1e-21 Pa in r²SCAN+rVV10, 1e-17 Pa in optB88-vdW and 1e-4 Pa in RPBE. Near or below the simulated amounts of C* and O*, DFT's layers rebuild the face or react, so their saturation is unsure, and a real face may go on reacting.", "rev-vdW-DF2": 375.0, "r²SCAN+rVV10": 375.0, "optB88-vdW": 375.0, "RPBE": 300.0}, {"member": "Rh(CH2CHCHCH2)Cp", "note": "The precursor's own deposition leaves 100 K of rev-vdW-DF2's window if its carbon can also become graphite with no barrier. At 300 °C rev-vdW-DF2 favours solid C after Rh(CH2CHCHCH2)Cp, by 0.98 eV an atom; and RhO2 after O2, by 0.44 eV an atom. The model keeps such atoms on top, for another dose to remove, so a real film may be less pure, or that solid. As the precursor lands, a ligand already lets go of much of its hold on the metal, so its binding includes that, and its first barriers aren't those of the whole molecule. Whether a search finds such a form is partly chance, and can make similar precursors' binding differ by over 2 eV. The precursor's carbon has no sink in the model's main runs, so any that stays shuts the face, and limits the growth by assumption. A lack of deposition by the precursor alone, or a window's upper end, is therefore no sign that it's stable. In the other limit, if its carbon can also become graphite with no barrier, which may be too easy, the precursor alone first goes on depositing at 275 °C in rev-vdW-DF2. Only bare C atoms and chains become graphite, so any other fragments can jam the face, and delay that by over 100 K. RhO2 leaves as fast as its vapour pressure in the model allows at 350 to 425 °C in RPBE. That rate is an upper bound, and the pressure can be several powers of ten off, so any etching, onset or end of growth there is unsure. At 175 °C in rev-vdW-DF2 the cycles don't settle, but swing, and their mean is given. Such swings need the model's uniform layer, and may not be real. Up to 400 °C the film is etched as RhO2 in only some functionals (400 °C in RPBE), so that may be their error. At 400 °C that gas's vapour pressure is about 1e-16 Pa in rev-vdW-DF2, 1e-21 Pa in r²SCAN+rVV10, 1e-17 Pa in optB88-vdW and 1e-4 Pa in RPBE. Near or below the simulated amounts of O*, DFT's layers rebuild the face or react, so their saturation is unsure, and a real face may go on reacting.", "rev-vdW-DF2": 250.0, "r²SCAN+rVV10": 250.0, "optB88-vdW": 225.0, "RPBE": 225.0}, {"member": "Rh(EtCp)(chd)", "note": "With shared crowding, 75 K. The precursor's own deposition leaves 100 K of rev-vdW-DF2's window if its carbon can also become graphite with no barrier. At 300 °C rev-vdW-DF2 favours solid C after Rh(EtCp)(chd), by 0.79 eV an atom; and RhO2 after O2, by 0.44 eV an atom. The model keeps such atoms on top, for another dose to remove, so a real film may be less pure, or that solid. The precursor's carbon has no sink in the model's main runs, so any that stays shuts the face, and limits the growth by assumption. A lack of deposition by the precursor alone, or a window's upper end, is therefore no sign that it's stable. In the other limit, if its carbon can also become graphite with no barrier, which may be too easy, the precursor alone first goes on depositing at 275 °C in rev-vdW-DF2. Only bare C atoms and chains become graphite, so any other fragments can jam the face, and delay that by over 100 K. RhO2 leaves as fast as its vapour pressure in the model allows at 350 to 425 °C in RPBE. That rate is an upper bound, and the pressure can be several powers of ten off, so any etching, onset or end of growth there is unsure. Up to 400 °C the film is etched as RhO2 in only some functionals (375 to 400 °C in RPBE), so that may be their error. At 375 °C that gas's vapour pressure is about 1e-17 Pa in rev-vdW-DF2, 1e-23 Pa in r²SCAN+rVV10, 1e-18 Pa in optB88-vdW and 1e-5 Pa in RPBE. Near or below the simulated amounts of O*, DFT's layers rebuild the face or react, so their saturation is unsure, and a real face may go on reacting.", "rev-vdW-DF2": 250.0, "r²SCAN+rVV10": 200.0, "optB88-vdW": 250.0, "RPBE": 0.0}, {"member": "Rh(EtCp)(cod)", "note": "With shared crowding, 25 K. At 275 °C rev-vdW-DF2 favours solid C after Rh(EtCp)(cod), by 0.76 eV an atom; and RhO2 after O2, by 0.46 eV an atom. The model keeps such atoms on top, for another dose to remove, so a real film may be less pure, or that solid. The precursor's carbon has no sink in the model's main runs, so any that stays shuts the face, and limits the growth by assumption. A lack of deposition by the precursor alone, or a window's upper end, is therefore no sign that it's stable. In the other limit, if its carbon can also become graphite with no barrier, which may be too easy, the precursor alone first goes on depositing at 275 °C in rev-vdW-DF2. Only bare C atoms and chains become graphite, so any other fragments can jam the face, and delay that by over 100 K. RhO2 leaves as fast as its vapour pressure in the model allows at 350 to 425 °C in RPBE. That rate is an upper bound, and the pressure can be several powers of ten off, so any etching, onset or end of growth there is unsure. Up to 400 °C the film is etched as RhO2 in only some functionals (375 to 400 °C in RPBE), so that may be their error. At 375 °C that gas's vapour pressure is about 1e-17 Pa in rev-vdW-DF2, 1e-23 Pa in r²SCAN+rVV10, 1e-18 Pa in optB88-vdW and 1e-5 Pa in RPBE. Near or below the simulated amounts of O*, DFT's layers rebuild the face or react, so their saturation is unsure, and a real face may go on reacting.", "rev-vdW-DF2": 275.0, "r²SCAN+rVV10": 250.0, "optB88-vdW": 250.0, "RPBE": 0.0}, {"member": "Rh(MeCp)(chd)", "note": "With shared crowding, 75 K. The precursor's own deposition leaves 100 K of rev-vdW-DF2's window if its carbon can also become graphite with no barrier. At 300 °C rev-vdW-DF2 favours solid C after Rh(MeCp)(chd), by 0.67 eV an atom; and RhO2 after O2, by 0.44 eV an atom. The model keeps such atoms on top, for another dose to remove, so a real film may be less pure, or that solid. The precursor's carbon has no sink in the model's main runs, so any that stays shuts the face, and limits the growth by assumption. A lack of deposition by the precursor alone, or a window's upper end, is therefore no sign that it's stable. In the other limit, if its carbon can also become graphite with no barrier, which may be too easy, the precursor alone first goes on depositing at 275 °C in rev-vdW-DF2. Only bare C atoms and chains become graphite, so any other fragments can jam the face, and delay that by over 100 K. RhO2 leaves as fast as its vapour pressure in the model allows at 350 to 425 °C in RPBE. That rate is an upper bound, and the pressure can be several powers of ten off, so any etching, onset or end of growth there is unsure. At 225 °C in r²SCAN+rVV10 the cycles don't settle, but swing, and their mean is given. Such swings need the model's uniform layer, and may not be real. Up to 400 °C the film is etched as RhO2 in only some functionals (375 to 400 °C in RPBE), so that may be their error. At 375 °C that gas's vapour pressure is about 1e-17 Pa in rev-vdW-DF2, 1e-23 Pa in r²SCAN+rVV10, 1e-18 Pa in optB88-vdW and 1e-5 Pa in RPBE. Near or below the simulated amounts of O*, DFT's layers rebuild the face or react, so their saturation is unsure, and a real face may go on reacting.", "rev-vdW-DF2": 225.0, "r²SCAN+rVV10": 200.0, "optB88-vdW": 225.0, "RPBE": 0.0}, {"member": "Rh(acac)(CO)2", "note": "With shared crowding, 25 K. The precursor's own deposition leaves 50 K of rev-vdW-DF2's window if its carbon can also become graphite with no barrier. At 250 °C rev-vdW-DF2 favours solid C after Rh(acac)(CO)2, by 0.76 eV an atom; and RhO2 after O2, by 0.48 eV an atom. The model keeps such atoms on top, for another dose to remove, so a real film may be less pure, or that solid. The precursor's carbon has no sink in the model's main runs, so any that stays shuts the face, and limits the growth by assumption. A lack of deposition by the precursor alone, or a window's upper end, is therefore no sign that it's stable. Only bare C atoms and chains become graphite, so any other fragments can jam the face, and delay that by over 100 K. RhO2 leaves as fast as its vapour pressure in the model allows at 350 to 425 °C in RPBE. That rate is an upper bound, and the pressure can be several powers of ten off, so any etching, onset or end of growth there is unsure. At 100 °C in rev-vdW-DF2 the cycles don't settle, but swing, and their mean is given. Such swings need the model's uniform layer, and may not be real. Up to 400 °C the film is etched as RhO2 in only some functionals (400 °C in RPBE), so that may be their error. At 400 °C that gas's vapour pressure is about 1e-16 Pa in rev-vdW-DF2, 1e-21 Pa in r²SCAN+rVV10, 1e-17 Pa in optB88-vdW and 1e-4 Pa in RPBE. Near or below the simulated amounts of C* and O*, DFT's layers rebuild the face or react, so their saturation is unsure, and a real face may go on reacting.", "rev-vdW-DF2": 325.0, "r²SCAN+rVV10": 325.0, "optB88-vdW": 250.0, "RPBE": 300.0}, {"member": "Rh(acac)(cod)", "note": "With shared crowding, 100 K. At 275 °C rev-vdW-DF2 favours solid C after Rh(acac)(cod), by 0.50 eV an atom; and RhO2 after O2, by 0.46 eV an atom. The model keeps such atoms on top, for another dose to remove, so a real film may be less pure, or that solid. The precursor's carbon has no sink in the model's main runs, so any that stays shuts the face, and limits the growth by assumption. A lack of deposition by the precursor alone, or a window's upper end, is therefore no sign that it's stable. In the other limit, if its carbon can also become graphite with no barrier, which may be too easy, the precursor alone first goes on depositing at 275 °C in rev-vdW-DF2. Only bare C atoms and chains become graphite, so any other fragments can jam the face, and delay that by over 100 K. RhO2 leaves as fast as its vapour pressure in the model allows at 350 to 425 °C in RPBE. That rate is an upper bound, and the pressure can be several powers of ten off, so any etching, onset or end of growth there is unsure. Up to 400 °C the film is etched as RhO2 in only some functionals (375 to 400 °C in RPBE), so that may be their error. At 375 °C that gas's vapour pressure is about 1e-17 Pa in rev-vdW-DF2, 1e-23 Pa in r²SCAN+rVV10, 1e-18 Pa in optB88-vdW and 1e-5 Pa in RPBE. Near or below the simulated amounts of O*, DFT's layers rebuild the face or react, so their saturation is unsure, and a real face may go on reacting.", "rev-vdW-DF2": 275.0, "r²SCAN+rVV10": 250.0, "optB88-vdW": 275.0, "RPBE": 0.0}, {"member": "Rh(acac)3", "note": "With shared crowding, 0 K. The precursor's own deposition leaves 75 K of rev-vdW-DF2's window if its carbon can also become graphite with no barrier. At 275 °C rev-vdW-DF2 favours solid C after Rh(acac)3, by 0.67 eV an atom; and RhO2 after O2, by 0.46 eV an atom. The model keeps such atoms on top, for another dose to remove, so a real film may be less pure, or that solid. The precursor's carbon has no sink in the model's main runs, so any that stays shuts the face, and limits the growth by assumption. A lack of deposition by the precursor alone, or a window's upper end, is therefore no sign that it's stable. In the other limit, if its carbon can also become graphite with no barrier, which may be too easy, the precursor alone first goes on depositing at 225 °C in rev-vdW-DF2. Only bare C atoms and chains become graphite, so any other fragments can jam the face, and delay that by over 100 K. RhO2 leaves as fast as its vapour pressure in the model allows at 350 to 425 °C in RPBE. That rate is an upper bound, and the pressure can be several powers of ten off, so any etching, onset or end of growth there is unsure. Up to 400 °C the film is etched as RhO2 in only some functionals (375 to 400 °C in RPBE), so that may be their error. At 375 °C that gas's vapour pressure is about 1e-17 Pa in rev-vdW-DF2, 1e-23 Pa in r²SCAN+rVV10, 1e-18 Pa in optB88-vdW and 1e-5 Pa in RPBE. Near or below the simulated amounts of O*, DFT's layers rebuild the face or react, so their saturation is unsure, and a real face may go on reacting.", "rev-vdW-DF2": 275.0, "r²SCAN+rVV10": 275.0, "optB88-vdW": 275.0, "RPBE": 0.0}, {"member": "Rh(cod)Cp", "note": "With shared crowding, 25 K. At 300 °C rev-vdW-DF2 favours solid C after Rh(cod)Cp, by 0.60 eV an atom; and RhO2 after O2, by 0.44 eV an atom. The model keeps such atoms on top, for another dose to remove, so a real film may be less pure, or that solid. The precursor's carbon has no sink in the model's main runs, so any that stays shuts the face, and limits the growth by assumption. A lack of deposition by the precursor alone, or a window's upper end, is therefore no sign that it's stable. In the other limit, if its carbon can also become graphite with no barrier, which may be too easy, the precursor alone first goes on depositing at 275 °C in rev-vdW-DF2. Only bare C atoms and chains become graphite, so any other fragments can jam the face, and delay that by over 100 K. RhO2 leaves as fast as its vapour pressure in the model allows at 350 to 425 °C in RPBE. That rate is an upper bound, and the pressure can be several powers of ten off, so any etching, onset or end of growth there is unsure. Up to 400 °C the film is etched as RhO2 in only some functionals (375 to 400 °C in RPBE), so that may be their error. At 375 °C that gas's vapour pressure is about 1e-17 Pa in rev-vdW-DF2, 1e-23 Pa in r²SCAN+rVV10, 1e-18 Pa in optB88-vdW and 1e-5 Pa in RPBE. Near or below the simulated amounts of O*, DFT's layers rebuild the face or react, so their saturation is unsure, and a real face may go on reacting.", "rev-vdW-DF2": 250.0, "r²SCAN+rVV10": 225.0, "optB88-vdW": 250.0, "RPBE": 0.0}, {"member": "Rh(hfac)(CO)2", "note": "With shared crowding, 50 K. Its outcome depends on steps whose tops weren't found. The precursor's carbon has no sink in the model's main runs, so any that stays shuts the face, and limits the growth by assumption. A lack of deposition by the precursor alone, or a window's upper end, is therefore no sign that it's stable. In the other limit, if its carbon can also become graphite with no barrier, which may be too easy, the precursor alone still stops up to 650 °C in rev-vdW-DF2. Other residues, or fragments that don't reach bare C, can still shut the face, so that is no sign of stability either. RhO2 leaves as fast as its vapour pressure in the model allows at 350 to 425 °C in RPBE. That rate is an upper bound, and the pressure can be several powers of ten off, so any etching, onset or end of growth there is unsure. Up to 400 °C the film is etched as RhO2 in only some functionals (375 to 400 °C in RPBE), so that may be their error. At 375 °C that gas's vapour pressure is about 1e-17 Pa in rev-vdW-DF2, 1e-23 Pa in r²SCAN+rVV10, 1e-18 Pa in optB88-vdW and 1e-5 Pa in RPBE. Near or below the simulated amounts of O*, DFT's layers rebuild the face or react, so their saturation is unsure, and a real face may go on reacting.", "rev-vdW-DF2": 0.0, "r²SCAN+rVV10": 25.0, "optB88-vdW": 0.0, "RPBE": 0.0}, {"member": "RhCp(CO)2", "note": "With shared crowding, 75 K. The precursor's own deposition leaves 75 K of rev-vdW-DF2's window if its carbon can also become graphite with no barrier. At 300 °C rev-vdW-DF2 favours solid C after RhCp(CO)2, by 0.84 eV an atom; and RhO2 after O2, by 0.44 eV an atom. The model keeps such atoms on top, for another dose to remove, so a real film may be less pure, or that solid. As the precursor lands, a ligand already lets go of much of its hold on the metal, so its binding includes that, and its first barriers aren't those of the whole molecule. Whether a search finds such a form is partly chance, and can make similar precursors' binding differ by over 2 eV. The precursor's carbon has no sink in the model's main runs, so any that stays shuts the face, and limits the growth by assumption. A lack of deposition by the precursor alone, or a window's upper end, is therefore no sign that it's stable. In the other limit, if its carbon can also become graphite with no barrier, which may be too easy, the precursor alone first goes on depositing at 250 °C in rev-vdW-DF2. Only bare C atoms and chains become graphite, so any other fragments can jam the face, and delay that by over 100 K. RhO2 leaves as fast as its vapour pressure in the model allows at 350 to 425 °C in RPBE. That rate is an upper bound, and the pressure can be several powers of ten off, so any etching, onset or end of growth there is unsure. At 150 °C in r²SCAN+rVV10 the cycles don't settle, but swing, and their mean is given. Such swings need the model's uniform layer, and may not be real. Near or below the simulated amounts of O*, DFT's layers rebuild the face or react, so their saturation is unsure, and a real face may go on reacting.", "rev-vdW-DF2": 250.0, "r²SCAN+rVV10": 250.0, "optB88-vdW": 250.0, "RPBE": 225.0}, {"member": "[RhCl(CO)2]2", "note": "At 200 °C rev-vdW-DF2 favours solid RhO2 after O2, by 0.52 eV an atom. The model keeps such atoms on top, for another dose to remove, so a real film may be less pure, or that solid. The precursor's carbon has no sink in the model's main runs, so any that stays shuts the face, and limits the growth by assumption. A lack of deposition by the precursor alone, or a window's upper end, is therefore no sign that it's stable. In the other limit, if its carbon can also become graphite with no barrier, which may be too easy, the precursor alone first goes on depositing at 200 °C in rev-vdW-DF2. Only bare C atoms and chains become graphite, so any other fragments can jam the face, and delay that by over 100 K. RhCl3 (which is assumed to be as volatile as RhI3) or RhO2 leaves as fast as its vapour pressure in the model allows at 475 to 575 °C in rev-vdW-DF2; 550 to 650 °C in r²SCAN+rVV10; 525 to 650 °C in optB88-vdW; 350 to 425 °C in RPBE. That rate is an upper bound, and the pressure can be several powers of ten off, so any etching, onset or end of growth there is unsure. Near or below the simulated amounts of O*, DFT's layers rebuild the face or react, so their saturation is unsure, and a real face may go on reacting."}, {"member": "[RhCl(PF3)2]2", "note": "RhO2 leaves as fast as its vapour pressure in the model allows at 350 to 425 °C in RPBE. That rate is an upper bound, and the pressure can be several powers of ten off, so any etching, onset or end of growth there is unsure. Near or below the simulated amounts of O*, DFT's layers rebuild the face or react, so their saturation is unsure, and a real face may go on reacting.", "rev-vdW-DF2": 0.0, "optB88-vdW": 0.0}]}]}